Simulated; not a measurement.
{"series": "Thermal ALD on Ir(111) with O2 and then CH3OH", "what_changes": "the metal's precursor", "about": "These values are gathered from the members' own records, and the series may have further members that aren't given here. A pair of members is compared in the methods that have both. The methods disagree on it if two put it in opposite orders, each by more than any stated margin, and it's otherwise too close to tell if one is within that margin. Signs are counted likewise. A percentage is null where the mean size is within the margin. Agreement between methods doesn't show that they're right.", "quantities": [{"quantity": "the lowest temperature at which the film grows, limited or not, in K", "methods_and_checks": ["Our own mean-field simulations of thermal ALD on one face of the film, every 25 °C from 50 to 650 °C, with rate constants from plane-wave DFT: rev-vdW-DF2's structures and vibrations, and each functional's single points. The model has only the film's own surface and buries free carbon only where a quantity says so, so it can miss the decomposition that ends a real window. It assumes that by-products never return, so that an uphill cycle can run, that a dose of Si or B limits itself, and that just one layer of a compound film can react in a cycle, and mixes freely. It also assumes that H and a co-reactant's own species don't crowd the precursor's, though in DFT's layers they do. Many windows rest on that, so a note gives rev-vdW-DF2's value with shared crowding where it differs. Each cycle has its own list of steps, whose choice can change a carbon-bearing precursor's growth hundreds of times, and decide whether there is any. A full layer can jam, since a step's products need their whole size in it, which can give a false lack of growth. Growth can be very sensitive to those sizes: making one residue 7% smaller cut one cycle's a hundredfold, and giving fragments that differ only in H their own sizes, in place of one, moved some onsets by over 200 K, in several functionals alike. Growth counts as the film's where it's near its composition, the precursor doesn't go on depositing with its residues, and no one foreign solid stays favoured, with over one atom a nm² of its foreign elements on the face, through all the doses (in unlimited growth, the precursor's) of the last cycle, or of most of the last ones where they swing. One usually is after some dose, so a real film may be impure. Growth doesn't count as self-limited where a longer dose of the precursor, or of a co-reactant with Al or Zn, was found to raise the deposit steeply, to several layers. All four functionals put every checked deposition from a halide, a carbonyl or RuO4 too far uphill, by about half of its enthalpy's mean size, so a lack of growth, or etching, may be false even where they agree. This model missed our pass mark against published processes (70% of each outcome right, and temperatures within 50 K, better than guessing their median and 75% in order). So did an earlier version, whose cases guided its changes. It ran at its own doses, on flat faces, and is fitted to no case, but wasn't built blind to any. Growth counted, self-limited or not, at any temperature that the paper tried, unless one foreign solid stayed favoured. The figures are rev-vdW-DF2's. Its new cases are too few for a pass. Of 6 processes that grew the metal, it grew it in 3, but all of those are just old cases with one more dose. In 6 that grew an oxide or a nitride, it grew no metal, but nothing else either. For 7 precursors, its temperatures of decomposition were a mean 219 K from the published ones (42% of the absolute temperature; +162 K with its sign), or 120 K (23%; +40 K) if their carbon can become graphite, against 85 K for guessing their median. Many of the published ones are only upper bounds, and one is disputed. On the old cases, which are no test of the changes, it grew the metal in 19 of the 24 that did (RPBE in 4, and rev-vdW-DF2 in 2 if every adsorbate crowds every other), and wrongly in 3 of the 11 that didn't. It was off by 78 K (16%; +58 K) in 18 lowest reported temperatures of growth, against 47 K for guessing, and by 267 K (50%; +255 K) in 8 of decomposition, or 126 K (24%; +37 K) with graphite, against 86 K. Temperatures outside 50 to 650 °C count as those ends, and without graphite 9 of the 15 precursors didn't decompose below 650 °C. Most of the processes that grew the metal burn the ligands of Ru, Rh or Ir, and none confirms the model's growth from a chloride, or of a silicide or an aluminide. The model also missed our pass mark on published processes for Co, Cu, Ni, Pt, W and four nitrides, with no silicide or aluminide among them. They were listed beforehand, but the model was then changed after runs on closely related cycles, and a few weren't calculated. In rev-vdW-DF2 it grew the metal in 13 of 15 that did (7 if every adsorbate crowds every other, and 4 in RPBE), though two of those were only a Cu precursor's own decomposition. The count stayed at 13 until more of nitrogen's steps were added, which made it 14, but that came after these results had been seen, so the gain is no test. It grew the metal in just 2 of 12 more that had been set aside as poorer tests. It grew a conducting nitride in 2 of 10 that did, and only from 450 °C. Of 28 that gave an oxide, another nitride or nothing, it wrongly grew the conductor in 11 (4 with that crowding), and nothing in 14. With O₂ or O₃ as the only co-reactant, all 12 processes of Co, Cu, Ni and W really gave oxides, but it gave the metal in 7. It was off by a mean 122 K (23% of the absolute temperature; +89 K with its sign) in 11 lowest reported temperatures of growth, most of all on the nitrides, against 79 K for guessing their median. In 11 temperatures of decomposition, many only bounds and none on Cu or Ni, it was off by 264 K (51%; +264 K), or 135 K (26%; +84 K) with graphite, against 66 K. Those figures count as 650 °C the 2 that didn't grow below that, and the 7 that didn't decompose (1 with graphite)."], "members": [{"member": "Ir(C2H4)2(acac)", "note": "None up to 923 K in RPBE. With shared crowding, none. The cycles already deposit from 398 K in rev-vdW-DF2 (solid C), 398 K in r²SCAN+rVV10 (solid C) and 448 K in optB88-vdW (solid C), and only the favouring of that solid keeps this from counting. How much of it would form wasn't calculated. The model keeps such atoms on top, for another dose to remove, so a real film may be less pure, or that solid. Its outcome depends on steps whose tops weren't found. The precursor's carbon has no sink in the model's main runs, so any that stays shuts the face, and limits the growth by assumption. A lack of deposition by the precursor alone, or a window's upper end, is therefore no sign that it's stable. IrO2 or IrO3 leaves as fast as its vapour pressure in the model allows at 325 to 650 °C in rev-vdW-DF2; 500 to 650 °C in r²SCAN+rVV10; 325 to 650 °C in optB88-vdW. That rate is an upper bound, and the pressure can be several powers of ten off, so any etching, onset or end of growth there is unsure. Up to 400 °C the film is etched as IrO3 in only some functionals (350 to 400 °C in rev-vdW-DF2; 50 to 400 °C in RPBE), so that may be their error. At 50 °C that gas's vapour pressure is about 1e-21 Pa in rev-vdW-DF2, 1e-30 Pa in r²SCAN+rVV10, 1e-22 Pa in optB88-vdW and 1e2 Pa in RPBE.", "rev-vdW-DF2": 423.0, "r²SCAN+rVV10": 523.0, "optB88-vdW": 523.0}, {"member": "Ir(C2H4)2Cp", "note": "None up to 923 K in RPBE. With shared crowding, none. At 300 °C rev-vdW-DF2 favours solid C after Ir(C2H4)2Cp, by 0.87 eV an atom; and IrO2 after O2, by 0.40 eV an atom; and C after CH3OH, by 0.64 eV an atom. The model keeps such atoms on top, for another dose to remove, so a real film may be less pure, or that solid. The precursor's carbon has no sink in the model's main runs, so any that stays shuts the face, and limits the growth by assumption. A lack of deposition by the precursor alone, or a window's upper end, is therefore no sign that it's stable. In the other limit, if its carbon can also become graphite with no barrier, which may be too easy, the precursor alone first goes on depositing at 400 °C in rev-vdW-DF2. IrO2 or IrO3 leaves as fast as its vapour pressure in the model allows at 325 to 650 °C in rev-vdW-DF2; 500 to 650 °C in r²SCAN+rVV10; 350 to 650 °C in optB88-vdW. That rate is an upper bound, and the pressure can be several powers of ten off, so any etching, onset or end of growth there is unsure. At 300 °C in optB88-vdW the cycles don't settle, but swing, and their mean is given. Such swings need the model's uniform layer, and may not be real. Up to 400 °C the film is etched as IrO3 in only some functionals (350 to 400 °C in rev-vdW-DF2; 375 to 400 °C in optB88-vdW; 50 to 400 °C in RPBE), so that may be their error. At 50 °C that gas's vapour pressure is about 1e-21 Pa in rev-vdW-DF2, 1e-30 Pa in r²SCAN+rVV10, 1e-22 Pa in optB88-vdW and 1e2 Pa in RPBE.", "r²SCAN+rVV10": 573.0, "optB88-vdW": 448.0}, {"member": "Ir(CH2CHCH2)(CO)3", "note": "None up to 923 K in RPBE. How much of it would form wasn't calculated. At 250 °C rev-vdW-DF2 favours solid C after Ir(CH2CHCH2)(CO)3, by 1.20 eV an atom; and IrO2 after O2, by 0.46 eV an atom; and C after CH3OH, by 0.64 eV an atom. The model keeps such atoms on top, for another dose to remove, so a real film may be less pure, or that solid. The precursor's carbon has no sink in the model's main runs, so any that stays shuts the face, and limits the growth by assumption. A lack of deposition by the precursor alone, or a window's upper end, is therefore no sign that it's stable. In the other limit, if its carbon can also become graphite with no barrier, which may be too easy, the precursor alone first goes on depositing at 75 °C in rev-vdW-DF2. IrO2 or IrO3 leaves as fast as its vapour pressure in the model allows at 325 to 650 °C in rev-vdW-DF2; 500 to 650 °C in r²SCAN+rVV10; 325 to 650 °C in optB88-vdW. That rate is an upper bound, and the pressure can be several powers of ten off, so any etching, onset or end of growth there is unsure. Only thresholds tell the two apart, so it may still rise in step with the dose. Up to 400 °C the film is etched as IrO3 in only some functionals (50 to 400 °C in RPBE), so that may be their error. At 50 °C that gas's vapour pressure is about 1e-21 Pa in rev-vdW-DF2, 1e-30 Pa in r²SCAN+rVV10, 1e-22 Pa in optB88-vdW and 1e2 Pa in RPBE."}, {"member": "Ir(CH2CHCH2)3", "note": "None up to 923 K in RPBE. With shared crowding, 573 K. The cycles already deposit from 348 K in rev-vdW-DF2 (solid C), 398 K in r²SCAN+rVV10 (solid C) and 373 K in optB88-vdW (solid C), and only the favouring of that solid keeps this from counting. How much of it would form wasn't calculated. The model keeps such atoms on top, for another dose to remove, so a real film may be less pure, or that solid. As the precursor lands, a ligand already lets go of much of its hold on the metal, so its binding includes that, and its first barriers aren't those of the whole molecule. Whether a search finds such a form is partly chance, and can make similar precursors' binding differ by over 2 eV. The precursor's carbon has no sink in the model's main runs, so any that stays shuts the face, and limits the growth by assumption. A lack of deposition by the precursor alone, or a window's upper end, is therefore no sign that it's stable. In the other limit, if its carbon can also become graphite with no barrier, which may be too easy, the precursor alone first goes on depositing at 200 °C in rev-vdW-DF2. IrO2 or IrO3 leaves as fast as its vapour pressure in the model allows at 325 to 650 °C in rev-vdW-DF2; 500 to 650 °C in r²SCAN+rVV10; 325 to 650 °C in optB88-vdW. That rate is an upper bound, and the pressure can be several powers of ten off, so any etching, onset or end of growth there is unsure. Up to 400 °C the film is etched as IrO3 in only some functionals (375 to 400 °C in rev-vdW-DF2; 400 °C in optB88-vdW; 50 to 400 °C in RPBE), so that may be their error. At 50 °C that gas's vapour pressure is about 1e-21 Pa in rev-vdW-DF2, 1e-30 Pa in r²SCAN+rVV10, 1e-22 Pa in optB88-vdW and 1e2 Pa in RPBE.", "rev-vdW-DF2": 398.0, "optB88-vdW": 423.0}, {"member": "Ir(CH2CHCHCH2)Cp", "note": "None up to 923 K in optB88-vdW and RPBE. With shared crowding, none. How much of it would form wasn't calculated. At 275 °C rev-vdW-DF2 favours solid C after Ir(CH2CHCHCH2)Cp, by 0.97 eV an atom; and IrO2 after O2, by 0.43 eV an atom; and C after CH3OH, by 0.63 eV an atom. The model keeps such atoms on top, for another dose to remove, so a real film may be less pure, or that solid. The precursor's carbon has no sink in the model's main runs, so any that stays shuts the face, and limits the growth by assumption. A lack of deposition by the precursor alone, or a window's upper end, is therefore no sign that it's stable. In the other limit, if its carbon can also become graphite with no barrier, which may be too easy, the precursor alone first goes on depositing at 475 °C in rev-vdW-DF2. IrO2 or IrO3 leaves as fast as its vapour pressure in the model allows at 325 to 650 °C in rev-vdW-DF2; 500 to 650 °C in r²SCAN+rVV10; 325 to 650 °C in optB88-vdW. That rate is an upper bound, and the pressure can be several powers of ten off, so any etching, onset or end of growth there is unsure. Up to 400 °C the film is etched as IrO3 in only some functionals (350 to 400 °C in rev-vdW-DF2; 375 to 400 °C in optB88-vdW; 50 to 400 °C in RPBE), so that may be their error. At 50 °C that gas's vapour pressure is about 1e-21 Pa in rev-vdW-DF2, 1e-30 Pa in r²SCAN+rVV10, 1e-22 Pa in optB88-vdW and 1e2 Pa in RPBE."}, {"member": "Ir(EtCp)(CO)2", "note": "None up to 923 K in optB88-vdW and RPBE. With shared crowding, none. How much of it would form wasn't calculated. At 375 °C rev-vdW-DF2 favours solid C after Ir(EtCp)(CO)2, by 0.99 eV an atom; and IrO2 after O2, by 0.36 eV an atom; and C after CH3OH, by 0.78 eV an atom. The model keeps such atoms on top, for another dose to remove, so a real film may be less pure, or that solid. As the precursor lands, a ligand already lets go of much of its hold on the metal, so its binding includes that, and its first barriers aren't those of the whole molecule. Whether a search finds such a form is partly chance, and can make similar precursors' binding differ by over 2 eV. The precursor's carbon has no sink in the model's main runs, so any that stays shuts the face, and limits the growth by assumption. A lack of deposition by the precursor alone, or a window's upper end, is therefore no sign that it's stable. IrO2 or IrO3 leaves as fast as its vapour pressure in the model allows at 325 to 650 °C in rev-vdW-DF2; 500 to 650 °C in r²SCAN+rVV10; 350 to 650 °C in optB88-vdW. That rate is an upper bound, and the pressure can be several powers of ten off, so any etching, onset or end of growth there is unsure. Up to 400 °C the film is etched as IrO3 in only some functionals (50 to 400 °C in RPBE), so that may be their error. At 50 °C that gas's vapour pressure is about 1e-21 Pa in rev-vdW-DF2, 1e-30 Pa in r²SCAN+rVV10, 1e-22 Pa in optB88-vdW and 1e2 Pa in RPBE.", "rev-vdW-DF2": 598.0, "r²SCAN+rVV10": 598.0}, {"member": "Ir(EtCp)(chd)", "note": "None up to 923 K in optB88-vdW and RPBE. With shared crowding, none. At 300 °C rev-vdW-DF2 favours solid C after Ir(EtCp)(chd), by 0.63 eV an atom; and IrO2 after O2, by 0.40 eV an atom; and C after CH3OH, by 0.62 eV an atom. The model keeps such atoms on top, for another dose to remove, so a real film may be less pure, or that solid. The precursor's carbon has no sink in the model's main runs, so any that stays shuts the face, and limits the growth by assumption. A lack of deposition by the precursor alone, or a window's upper end, is therefore no sign that it's stable. In the other limit, if its carbon can also become graphite with no barrier, which may be too easy, the precursor alone first goes on depositing at 350 °C in rev-vdW-DF2. IrO2 or IrO3 leaves as fast as its vapour pressure in the model allows at 325 to 650 °C in rev-vdW-DF2; 500 to 650 °C in r²SCAN+rVV10; 325 to 650 °C in optB88-vdW. That rate is an upper bound, and the pressure can be several powers of ten off, so any etching, onset or end of growth there is unsure. Up to 400 °C the film is etched as IrO3 in only some functionals (350 to 400 °C in rev-vdW-DF2; 375 to 400 °C in optB88-vdW; 50 to 400 °C in RPBE), so that may be their error. At 50 °C that gas's vapour pressure is about 1e-21 Pa in rev-vdW-DF2, 1e-30 Pa in r²SCAN+rVV10, 1e-22 Pa in optB88-vdW and 1e2 Pa in RPBE.", "r²SCAN+rVV10": 573.0}, {"member": "Ir(EtCp)(cod)", "note": "None up to 923 K in optB88-vdW and RPBE. With shared crowding, none. At 325 °C rev-vdW-DF2 favours solid C after Ir(EtCp)(cod), by 0.67 eV an atom; and IrO2 after O2, by 0.40 eV an atom; and C after CH3OH, by 0.61 eV an atom. The model keeps such atoms on top, for another dose to remove, so a real film may be less pure, or that solid. The precursor's carbon has no sink in the model's main runs, so any that stays shuts the face, and limits the growth by assumption. A lack of deposition by the precursor alone, or a window's upper end, is therefore no sign that it's stable. In the other limit, if its carbon can also become graphite with no barrier, which may be too easy, the precursor alone first goes on depositing at 350 °C in rev-vdW-DF2. IrO2 or IrO3 leaves as fast as its vapour pressure in the model allows at 325 to 650 °C in rev-vdW-DF2; 500 to 650 °C in r²SCAN+rVV10; 350 to 650 °C in optB88-vdW. That rate is an upper bound, and the pressure can be several powers of ten off, so any etching, onset or end of growth there is unsure. Up to 400 °C the film is etched as IrO3 in only some functionals (350 to 400 °C in rev-vdW-DF2; 375 to 400 °C in optB88-vdW; 50 to 400 °C in RPBE), so that may be their error. At 50 °C that gas's vapour pressure is about 1e-21 Pa in rev-vdW-DF2, 1e-30 Pa in r²SCAN+rVV10, 1e-22 Pa in optB88-vdW and 1e2 Pa in RPBE.", "rev-vdW-DF2": 573.0, "r²SCAN+rVV10": 598.0}, {"member": "Ir(Me-amd)(CO)2", "note": "None up to 923 K in RPBE. With shared crowding, none. How much of it would form wasn't calculated. At 250 °C rev-vdW-DF2 favours solid C after Ir(Me-amd)(CO)2, by 0.93 eV an atom; and IrO2 after O2, by 0.46 eV an atom; and C after CH3OH, by 0.63 eV an atom. The model keeps such atoms on top, for another dose to remove, so a real film may be less pure, or that solid. The precursor's carbon has no sink in the model's main runs, so any that stays shuts the face, and limits the growth by assumption. A lack of deposition by the precursor alone, or a window's upper end, is therefore no sign that it's stable. In the other limit, if its carbon can also become graphite with no barrier, which may be too easy, the precursor alone first goes on depositing at 175 °C in rev-vdW-DF2. IrO2 or IrO3 leaves as fast as its vapour pressure in the model allows at 325 to 650 °C in rev-vdW-DF2; 500 to 650 °C in r²SCAN+rVV10; 325 to 650 °C in optB88-vdW. That rate is an upper bound, and the pressure can be several powers of ten off, so any etching, onset or end of growth there is unsure. Up to 400 °C the film is etched as IrO3 in only some functionals (50 to 400 °C in RPBE), so that may be their error. At 50 °C that gas's vapour pressure is about 1e-21 Pa in rev-vdW-DF2, 1e-30 Pa in r²SCAN+rVV10, 1e-22 Pa in optB88-vdW and 1e2 Pa in RPBE.", "r²SCAN+rVV10": 523.0, "optB88-vdW": 523.0}, {"member": "Ir(MeCp)(chd)", "note": "None up to 923 K in RPBE. With shared crowding, none. At 300 °C rev-vdW-DF2 favours solid C after Ir(MeCp)(chd), by 0.64 eV an atom; and IrO2 after O2, by 0.42 eV an atom; and C after CH3OH, by 0.60 eV an atom. The model keeps such atoms on top, for another dose to remove, so a real film may be less pure, or that solid. The precursor's carbon has no sink in the model's main runs, so any that stays shuts the face, and limits the growth by assumption. A lack of deposition by the precursor alone, or a window's upper end, is therefore no sign that it's stable. In the other limit, if its carbon can also become graphite with no barrier, which may be too easy, the precursor alone first goes on depositing at 425 °C in rev-vdW-DF2. IrO2 or IrO3 leaves as fast as its vapour pressure in the model allows at 325 to 650 °C in rev-vdW-DF2; 500 to 650 °C in r²SCAN+rVV10; 325 to 650 °C in optB88-vdW. That rate is an upper bound, and the pressure can be several powers of ten off, so any etching, onset or end of growth there is unsure. At 75 °C in r²SCAN+rVV10 the cycles don't settle, but swing, and their mean is given. Such swings need the model's uniform layer, and may not be real. Up to 400 °C the film is etched as IrO3 in only some functionals (350 to 400 °C in rev-vdW-DF2; 375 to 400 °C in optB88-vdW; 50 to 400 °C in RPBE), so that may be their error. At 50 °C that gas's vapour pressure is about 1e-21 Pa in rev-vdW-DF2, 1e-30 Pa in r²SCAN+rVV10, 1e-22 Pa in optB88-vdW and 1e2 Pa in RPBE.", "rev-vdW-DF2": 523.0, "r²SCAN+rVV10": 523.0}, {"member": "Ir(MeCp)(cod)", "note": "None up to 923 K in optB88-vdW and RPBE. With shared crowding, none. At 325 °C rev-vdW-DF2 favours solid C after Ir(MeCp)(cod), by 0.78 eV an atom; and IrO2 after O2, by 0.40 eV an atom; and C after CH3OH, by 0.61 eV an atom. The model keeps such atoms on top, for another dose to remove, so a real film may be less pure, or that solid. The precursor's carbon has no sink in the model's main runs, so any that stays shuts the face, and limits the growth by assumption. A lack of deposition by the precursor alone, or a window's upper end, is therefore no sign that it's stable. In the other limit, if its carbon can also become graphite with no barrier, which may be too easy, the precursor alone first goes on depositing at 400 °C in rev-vdW-DF2. IrO2 or IrO3 leaves as fast as its vapour pressure in the model allows at 325 to 650 °C in rev-vdW-DF2; 500 to 650 °C in r²SCAN+rVV10; 325 to 650 °C in optB88-vdW. That rate is an upper bound, and the pressure can be several powers of ten off, so any etching, onset or end of growth there is unsure. Up to 400 °C the film is etched as IrO3 in only some functionals (350 to 400 °C in rev-vdW-DF2; 375 to 400 °C in optB88-vdW; 50 to 400 °C in RPBE), so that may be their error. At 50 °C that gas's vapour pressure is about 1e-21 Pa in rev-vdW-DF2, 1e-30 Pa in r²SCAN+rVV10, 1e-22 Pa in optB88-vdW and 1e2 Pa in RPBE.", "rev-vdW-DF2": 573.0, "r²SCAN+rVV10": 573.0}, {"member": "Ir(acac)(CO)2", "note": "None up to 923 K in RPBE. With shared crowding, none. The cycles already deposit from 398 K in rev-vdW-DF2 (solid C), 398 K in r²SCAN+rVV10 (solid C) and 448 K in optB88-vdW (solid C), and only the favouring of that solid keeps this from counting. How much of it would form wasn't calculated. At 250 °C rev-vdW-DF2 favours solid C after Ir(acac)(CO)2, by 1.07 eV an atom; and IrO2 after O2, by 0.46 eV an atom; and C after CH3OH, by 0.64 eV an atom. The model keeps such atoms on top, for another dose to remove, so a real film may be less pure, or that solid. The precursor's carbon has no sink in the model's main runs, so any that stays shuts the face, and limits the growth by assumption. A lack of deposition by the precursor alone, or a window's upper end, is therefore no sign that it's stable. In the other limit, if its carbon can also become graphite with no barrier, which may be too easy, the precursor alone first goes on depositing at 175 °C in rev-vdW-DF2. IrO2 or IrO3 leaves as fast as its vapour pressure in the model allows at 325 to 650 °C in rev-vdW-DF2; 500 to 650 °C in r²SCAN+rVV10; 325 to 650 °C in optB88-vdW. That rate is an upper bound, and the pressure can be several powers of ten off, so any etching, onset or end of growth there is unsure. Up to 400 °C the film is etched as IrO3 in only some functionals (50 to 400 °C in RPBE), so that may be their error. At 50 °C that gas's vapour pressure is about 1e-21 Pa in rev-vdW-DF2, 1e-30 Pa in r²SCAN+rVV10, 1e-22 Pa in optB88-vdW and 1e2 Pa in RPBE.", "rev-vdW-DF2": 448.0, "r²SCAN+rVV10": 523.0, "optB88-vdW": 523.0}, {"member": "Ir(acac)3", "note": "None up to 923 K in optB88-vdW and RPBE. With shared crowding, 598 K. At 275 °C rev-vdW-DF2 favours solid C after Ir(acac)3, by 0.75 eV an atom; and IrO2 after O2, by 0.44 eV an atom; and C after CH3OH, by 0.67 eV an atom. The model keeps such atoms on top, for another dose to remove, so a real film may be less pure, or that solid. The precursor's carbon has no sink in the model's main runs, so any that stays shuts the face, and limits the growth by assumption. A lack of deposition by the precursor alone, or a window's upper end, is therefore no sign that it's stable. IrO2 or IrO3 leaves as fast as its vapour pressure in the model allows at 325 to 650 °C in rev-vdW-DF2; 500 to 650 °C in r²SCAN+rVV10; 325 to 650 °C in optB88-vdW. That rate is an upper bound, and the pressure can be several powers of ten off, so any etching, onset or end of growth there is unsure. Up to 400 °C the film is etched as IrO3 in only some functionals (350 to 400 °C in rev-vdW-DF2; 375 to 400 °C in optB88-vdW; 50 to 400 °C in RPBE), so that may be their error. At 50 °C that gas's vapour pressure is about 1e-21 Pa in rev-vdW-DF2, 1e-30 Pa in r²SCAN+rVV10, 1e-22 Pa in optB88-vdW and 1e2 Pa in RPBE.", "rev-vdW-DF2": 523.0}, {"member": "Ir(cod)Cp", "note": "None up to 923 K in optB88-vdW and RPBE. With shared crowding, none. At 325 °C rev-vdW-DF2 favours solid C after Ir(cod)Cp, by 0.92 eV an atom; and IrO2 after O2, by 0.39 eV an atom; and C after CH3OH, by 0.63 eV an atom. The model keeps such atoms on top, for another dose to remove, so a real film may be less pure, or that solid. The precursor's carbon has no sink in the model's main runs, so any that stays shuts the face, and limits the growth by assumption. A lack of deposition by the precursor alone, or a window's upper end, is therefore no sign that it's stable. In the other limit, if its carbon can also become graphite with no barrier, which may be too easy, the precursor alone first goes on depositing at 450 °C in rev-vdW-DF2. IrO2 or IrO3 leaves as fast as its vapour pressure in the model allows at 325 to 650 °C in rev-vdW-DF2; 500 to 650 °C in r²SCAN+rVV10; 350 to 650 °C in optB88-vdW. That rate is an upper bound, and the pressure can be several powers of ten off, so any etching, onset or end of growth there is unsure. At 375 °C in optB88-vdW the cycles don't settle, but swing, and their mean is given. Such swings need the model's uniform layer, and may not be real. Up to 400 °C the film is etched as IrO3 in only some functionals (350 to 400 °C in rev-vdW-DF2; 375 to 400 °C in optB88-vdW; 50 to 400 °C in RPBE), so that may be their error. At 50 °C that gas's vapour pressure is about 1e-21 Pa in rev-vdW-DF2, 1e-30 Pa in r²SCAN+rVV10, 1e-22 Pa in optB88-vdW and 1e2 Pa in RPBE.", "rev-vdW-DF2": 598.0, "r²SCAN+rVV10": 598.0}, {"member": "Ir(hfac)(CO)2", "note": "None up to 923 K in RPBE. With shared crowding, none. How much of it would form wasn't calculated. At 275 °C rev-vdW-DF2 favours solid C after Ir(hfac)(CO)2, by 1.06 eV an atom; and IrO2 after O2, by 0.44 eV an atom; and C after CH3OH, by 0.67 eV an atom. The model keeps such atoms on top, for another dose to remove, so a real film may be less pure, or that solid. The precursor's carbon has no sink in the model's main runs, so any that stays shuts the face, and limits the growth by assumption. A lack of deposition by the precursor alone, or a window's upper end, is therefore no sign that it's stable. In the other limit, if its carbon can also become graphite with no barrier, which may be too easy, the precursor alone still stops up to 650 °C in rev-vdW-DF2. Other residues, or fragments that don't reach bare C, can still shut the face, so that is no sign of stability either. IrO2 or IrO3 leaves as fast as its vapour pressure in the model allows at 325 to 650 °C in rev-vdW-DF2; 500 to 650 °C in r²SCAN+rVV10; 325 to 650 °C in optB88-vdW. That rate is an upper bound, and the pressure can be several powers of ten off, so any etching, onset or end of growth there is unsure. Up to 400 °C the film is etched as IrO3 in only some functionals (375 to 400 °C in rev-vdW-DF2; 400 °C in optB88-vdW; 50 to 400 °C in RPBE), so that may be their error. At 50 °C that gas's vapour pressure is about 1e-21 Pa in rev-vdW-DF2, 1e-30 Pa in r²SCAN+rVV10, 1e-22 Pa in optB88-vdW and 1e2 Pa in RPBE.", "optB88-vdW": 523.0}, {"member": "IrCl(CO)3", "note": "None up to 923 K in RPBE. At 200 °C rev-vdW-DF2 favours solid IrO2 after O2, by 0.38 eV an atom; and IrO2 after CH3OH, by 0.26 eV an atom. The model keeps such atoms on top, for another dose to remove, so a real film may be less pure, or that solid. The precursor's carbon has no sink in the model's main runs, so any that stays shuts the face, and limits the growth by assumption. A lack of deposition by the precursor alone, or a window's upper end, is therefore no sign that it's stable. In the other limit, if its carbon can also become graphite with no barrier, which may be too easy, the precursor alone first goes on depositing at 200 °C in rev-vdW-DF2. IrCl3 (which is assumed to be as volatile as IrI3) or IrO2 or IrO3 leaves as fast as its vapour pressure in the model allows at 325 to 650 °C in rev-vdW-DF2; 500 to 650 °C in r²SCAN+rVV10; 325 to 650 °C in optB88-vdW. That rate is an upper bound, and the pressure can be several powers of ten off, so any etching, onset or end of growth there is unsure. At 175 to 200 °C in rev-vdW-DF2; 250 to 275 °C in r²SCAN+rVV10; 175 to 200 °C in optB88-vdW the face grows under a layer of IrCl3*, whose volatility is assumed and whose size is rough, so that growth may be false.", "rev-vdW-DF2": 448.0, "r²SCAN+rVV10": 523.0, "optB88-vdW": 448.0}, {"member": "IrCl3", "note": "None up to 923 K in rev-vdW-DF2, r²SCAN+rVV10, optB88-vdW and RPBE. The cycles already deposit from 523 K in rev-vdW-DF2 (solid IrO2), 573 K in r²SCAN+rVV10 (solid IrO2) and 523 K in optB88-vdW (solid IrO2), and only the favouring of that solid keeps this from counting. How much of it would form wasn't calculated. IrO2 or IrO3 leaves as fast as its vapour pressure in the model allows at 325 to 650 °C in rev-vdW-DF2; 500 to 650 °C in r²SCAN+rVV10; 325 to 650 °C in optB88-vdW. That rate is an upper bound, and the pressure can be several powers of ten off, so any etching, onset or end of growth there is unsure. In rev-vdW-DF2, if it is as volatile as IrI3, IrCl3's dose is over 10,000 times its vapour pressure at 50 to 600 °C, so it would probably just condense there. The model doesn't let it, so any growth there may be false."}, {"member": "IrCp(CO)2", "note": "None up to 923 K in optB88-vdW and RPBE. With shared crowding, none. At 275 °C rev-vdW-DF2 favours solid C after IrCp(CO)2, by 1.47 eV an atom; and IrO2 after O2, by 0.43 eV an atom; and C after CH3OH, by 0.64 eV an atom. The model keeps such atoms on top, for another dose to remove, so a real film may be less pure, or that solid. As the precursor lands, a ligand already lets go of much of its hold on the metal, so its binding includes that, and its first barriers aren't those of the whole molecule. Whether a search finds such a form is partly chance, and can make similar precursors' binding differ by over 2 eV. The precursor's carbon has no sink in the model's main runs, so any that stays shuts the face, and limits the growth by assumption. A lack of deposition by the precursor alone, or a window's upper end, is therefore no sign that it's stable. In the other limit, if its carbon can also become graphite with no barrier, which may be too easy, the precursor alone first goes on depositing at 450 °C in rev-vdW-DF2. IrO2 or IrO3 leaves as fast as its vapour pressure in the model allows at 325 to 650 °C in rev-vdW-DF2; 500 to 650 °C in r²SCAN+rVV10; 350 to 650 °C in optB88-vdW. That rate is an upper bound, and the pressure can be several powers of ten off, so any etching, onset or end of growth there is unsure. Up to 400 °C the film is etched as IrO3 in only some functionals (350 to 400 °C in rev-vdW-DF2; 375 to 400 °C in optB88-vdW; 50 to 400 °C in RPBE), so that may be their error. At 50 °C that gas's vapour pressure is about 1e-21 Pa in rev-vdW-DF2, 1e-30 Pa in r²SCAN+rVV10, 1e-22 Pa in optB88-vdW and 1e2 Pa in RPBE.", "r²SCAN+rVV10": 523.0}, {"member": "IrH(CO)4", "note": "Perhaps lower in rev-vdW-DF2, r²SCAN+rVV10 and optB88-vdW. How much of it would form wasn't calculated. At 75 °C rev-vdW-DF2 favours solid C after IrH(CO)4, by 0.97 eV an atom; and IrO2 after O2, by 0.43 eV an atom; and C after CH3OH, by 0.35 eV an atom. The model keeps such atoms on top, for another dose to remove, so a real film may be less pure, or that solid. The precursor's carbon has no sink in the model's main runs, so any that stays shuts the face, and limits the growth by assumption. A lack of deposition by the precursor alone, or a window's upper end, is therefore no sign that it's stable. In the other limit, if its carbon can also become graphite with no barrier, which may be too easy, the precursor alone first goes on depositing at 75 °C in rev-vdW-DF2. IrO2 or IrO3 leaves as fast as its vapour pressure in the model allows at 325 to 650 °C in rev-vdW-DF2; 500 to 650 °C in r²SCAN+rVV10; 325 to 650 °C in optB88-vdW. That rate is an upper bound, and the pressure can be several powers of ten off, so any etching, onset or end of growth there is unsure. Up to 400 °C the film is etched as IrO3 in only some functionals (50 to 175 °C in RPBE), so that may be their error. At 50 °C that gas's vapour pressure is about 1e-21 Pa in rev-vdW-DF2, 1e-30 Pa in r²SCAN+rVV10, 1e-22 Pa in optB88-vdW and 1e2 Pa in RPBE.", "RPBE": 698.0}, {"member": "IrH(PF3)4", "note": "None up to 923 K in rev-vdW-DF2, optB88-vdW and RPBE. How much of it would form wasn't calculated. IrO2 or IrO3 leaves as fast as its vapour pressure in the model allows at 325 to 650 °C in rev-vdW-DF2; 500 to 650 °C in r²SCAN+rVV10; 325 to 650 °C in optB88-vdW. That rate is an upper bound, and the pressure can be several powers of ten off, so any etching, onset or end of growth there is unsure. Up to 400 °C the film is etched as IrO3 in only some functionals (350 to 400 °C in rev-vdW-DF2; 375 to 400 °C in optB88-vdW; 50 to 400 °C in RPBE), so that may be their error. At 50 °C that gas's vapour pressure is about 1e-21 Pa in rev-vdW-DF2, 1e-30 Pa in r²SCAN+rVV10, 1e-22 Pa in optB88-vdW and 1e2 Pa in RPBE."}]}, {"quantity": "the lowest temperature at which the precursor by itself goes on depositing its metal, or a carbide, nitride, oxide or phosphide of it, in K", "methods_and_checks": ["Our own mean-field simulations of thermal ALD on one face of the film, every 25 °C from 50 to 650 °C, with rate constants from plane-wave DFT: rev-vdW-DF2's structures and vibrations, and each functional's single points. The model has only the film's own surface and buries free carbon only where a quantity says so, so it can miss the decomposition that ends a real window. It assumes that by-products never return, so that an uphill cycle can run, that a dose of Si or B limits itself, and that just one layer of a compound film can react in a cycle, and mixes freely. It also assumes that H and a co-reactant's own species don't crowd the precursor's, though in DFT's layers they do. Many windows rest on that, so a note gives rev-vdW-DF2's value with shared crowding where it differs. Each cycle has its own list of steps, whose choice can change a carbon-bearing precursor's growth hundreds of times, and decide whether there is any. A full layer can jam, since a step's products need their whole size in it, which can give a false lack of growth. Growth can be very sensitive to those sizes: making one residue 7% smaller cut one cycle's a hundredfold, and giving fragments that differ only in H their own sizes, in place of one, moved some onsets by over 200 K, in several functionals alike. Growth counts as the film's where it's near its composition, the precursor doesn't go on depositing with its residues, and no one foreign solid stays favoured, with over one atom a nm² of its foreign elements on the face, through all the doses (in unlimited growth, the precursor's) of the last cycle, or of most of the last ones where they swing. One usually is after some dose, so a real film may be impure. Growth doesn't count as self-limited where a longer dose of the precursor, or of a co-reactant with Al or Zn, was found to raise the deposit steeply, to several layers. All four functionals put every checked deposition from a halide, a carbonyl or RuO4 too far uphill, by about half of its enthalpy's mean size, so a lack of growth, or etching, may be false even where they agree. This model missed our pass mark against published processes (70% of each outcome right, and temperatures within 50 K, better than guessing their median and 75% in order). So did an earlier version, whose cases guided its changes. It ran at its own doses, on flat faces, and is fitted to no case, but wasn't built blind to any. Growth counted, self-limited or not, at any temperature that the paper tried, unless one foreign solid stayed favoured. The figures are rev-vdW-DF2's. Its new cases are too few for a pass. Of 6 processes that grew the metal, it grew it in 3, but all of those are just old cases with one more dose. In 6 that grew an oxide or a nitride, it grew no metal, but nothing else either. For 7 precursors, its temperatures of decomposition were a mean 219 K from the published ones (42% of the absolute temperature; +162 K with its sign), or 120 K (23%; +40 K) if their carbon can become graphite, against 85 K for guessing their median. Many of the published ones are only upper bounds, and one is disputed. On the old cases, which are no test of the changes, it grew the metal in 19 of the 24 that did (RPBE in 4, and rev-vdW-DF2 in 2 if every adsorbate crowds every other), and wrongly in 3 of the 11 that didn't. It was off by 78 K (16%; +58 K) in 18 lowest reported temperatures of growth, against 47 K for guessing, and by 267 K (50%; +255 K) in 8 of decomposition, or 126 K (24%; +37 K) with graphite, against 86 K. Temperatures outside 50 to 650 °C count as those ends, and without graphite 9 of the 15 precursors didn't decompose below 650 °C. Most of the processes that grew the metal burn the ligands of Ru, Rh or Ir, and none confirms the model's growth from a chloride, or of a silicide or an aluminide. The model also missed our pass mark on published processes for Co, Cu, Ni, Pt, W and four nitrides, with no silicide or aluminide among them. They were listed beforehand, but the model was then changed after runs on closely related cycles, and a few weren't calculated. In rev-vdW-DF2 it grew the metal in 13 of 15 that did (7 if every adsorbate crowds every other, and 4 in RPBE), though two of those were only a Cu precursor's own decomposition. The count stayed at 13 until more of nitrogen's steps were added, which made it 14, but that came after these results had been seen, so the gain is no test. It grew the metal in just 2 of 12 more that had been set aside as poorer tests. It grew a conducting nitride in 2 of 10 that did, and only from 450 °C. Of 28 that gave an oxide, another nitride or nothing, it wrongly grew the conductor in 11 (4 with that crowding), and nothing in 14. With O₂ or O₃ as the only co-reactant, all 12 processes of Co, Cu, Ni and W really gave oxides, but it gave the metal in 7. It was off by a mean 122 K (23% of the absolute temperature; +89 K with its sign) in 11 lowest reported temperatures of growth, most of all on the nitrides, against 79 K for guessing their median. In 11 temperatures of decomposition, many only bounds and none on Cu or Ni, it was off by 264 K (51%; +264 K), or 135 K (26%; +84 K) with graphite, against 66 K. Those figures count as 650 °C the 2 that didn't grow below that, and the 7 that didn't decompose (1 with graphite)."], "members": [{"member": "Ir(C2H4)2(acac)", "note": "No temperature can be given in RPBE. Its outcome depends on steps whose tops weren't found. The precursor's carbon has no sink in the model's main runs, so any that stays shuts the face, and limits the growth by assumption. A lack of deposition by the precursor alone, or a window's upper end, is therefore no sign that it's stable.", "rev-vdW-DF2": 623.0, "r²SCAN+rVV10": 648.0, "optB88-vdW": 598.0}, {"member": "Ir(C2H4)2Cp", "note": "No temperature can be given in rev-vdW-DF2, r²SCAN+rVV10, optB88-vdW and RPBE. The precursor's carbon has no sink in the model's main runs, so any that stays shuts the face, and limits the growth by assumption. A lack of deposition by the precursor alone, or a window's upper end, is therefore no sign that it's stable. In the other limit, if its carbon can also become graphite with no barrier, which may be too easy, the precursor alone first goes on depositing at 400 °C in rev-vdW-DF2."}, {"member": "Ir(CH2CHCH2)(CO)3", "note": "With shared crowding, 373 K. The precursor's carbon has no sink in the model's main runs, so any that stays shuts the face, and limits the growth by assumption. A lack of deposition by the precursor alone, or a window's upper end, is therefore no sign that it's stable. In the other limit, if its carbon can also become graphite with no barrier, which may be too easy, the precursor alone first goes on depositing at 75 °C in rev-vdW-DF2.", "rev-vdW-DF2": 348.0, "r²SCAN+rVV10": 373.0, "optB88-vdW": 348.0}, {"member": "Ir(CH2CHCH2)3", "note": "No temperature can be given in RPBE. With shared crowding, 623 K. As the precursor lands, a ligand already lets go of much of its hold on the metal, so its binding includes that, and its first barriers aren't those of the whole molecule. Whether a search finds such a form is partly chance, and can make similar precursors' binding differ by over 2 eV. The precursor's carbon has no sink in the model's main runs, so any that stays shuts the face, and limits the growth by assumption. A lack of deposition by the precursor alone, or a window's upper end, is therefore no sign that it's stable. In the other limit, if its carbon can also become graphite with no barrier, which may be too easy, the precursor alone first goes on depositing at 200 °C in rev-vdW-DF2.", "rev-vdW-DF2": 673.0, "r²SCAN+rVV10": 573.0, "optB88-vdW": 648.0}, {"member": "Ir(CH2CHCHCH2)Cp", "note": "No temperature can be given in RPBE. With shared crowding, 773 K. The precursor's carbon has no sink in the model's main runs, so any that stays shuts the face, and limits the growth by assumption. A lack of deposition by the precursor alone, or a window's upper end, is therefore no sign that it's stable. In the other limit, if its carbon can also become graphite with no barrier, which may be too easy, the precursor alone first goes on depositing at 475 °C in rev-vdW-DF2.", "rev-vdW-DF2": 848.0, "r²SCAN+rVV10": 873.0, "optB88-vdW": 848.0}, {"member": "Ir(EtCp)(CO)2", "note": "No temperature can be given in r²SCAN+rVV10. With shared crowding, 373 K. As the precursor lands, a ligand already lets go of much of its hold on the metal, so its binding includes that, and its first barriers aren't those of the whole molecule. Whether a search finds such a form is partly chance, and can make similar precursors' binding differ by over 2 eV. The precursor's carbon has no sink in the model's main runs, so any that stays shuts the face, and limits the growth by assumption. A lack of deposition by the precursor alone, or a window's upper end, is therefore no sign that it's stable.", "rev-vdW-DF2": 523.0, "RPBE": 598.0}, {"member": "Ir(EtCp)(chd)", "note": "No temperature can be given in rev-vdW-DF2, r²SCAN+rVV10, optB88-vdW and RPBE. The precursor's carbon has no sink in the model's main runs, so any that stays shuts the face, and limits the growth by assumption. A lack of deposition by the precursor alone, or a window's upper end, is therefore no sign that it's stable. In the other limit, if its carbon can also become graphite with no barrier, which may be too easy, the precursor alone first goes on depositing at 350 °C in rev-vdW-DF2."}, {"member": "Ir(EtCp)(cod)", "note": "No temperature can be given in rev-vdW-DF2, r²SCAN+rVV10, optB88-vdW and RPBE. The precursor's carbon has no sink in the model's main runs, so any that stays shuts the face, and limits the growth by assumption. A lack of deposition by the precursor alone, or a window's upper end, is therefore no sign that it's stable. In the other limit, if its carbon can also become graphite with no barrier, which may be too easy, the precursor alone first goes on depositing at 350 °C in rev-vdW-DF2."}, {"member": "Ir(Me-amd)(CO)2", "note": "With shared crowding, 398 K. The precursor's carbon has no sink in the model's main runs, so any that stays shuts the face, and limits the growth by assumption. A lack of deposition by the precursor alone, or a window's upper end, is therefore no sign that it's stable. In the other limit, if its carbon can also become graphite with no barrier, which may be too easy, the precursor alone first goes on depositing at 175 °C in rev-vdW-DF2.", "rev-vdW-DF2": 523.0, "optB88-vdW": 448.0}, {"member": "Ir(MeCp)(chd)", "note": "No temperature can be given in rev-vdW-DF2, r²SCAN+rVV10, optB88-vdW and RPBE. The precursor's carbon has no sink in the model's main runs, so any that stays shuts the face, and limits the growth by assumption. A lack of deposition by the precursor alone, or a window's upper end, is therefore no sign that it's stable. In the other limit, if its carbon can also become graphite with no barrier, which may be too easy, the precursor alone first goes on depositing at 425 °C in rev-vdW-DF2."}, {"member": "Ir(MeCp)(cod)", "note": "No temperature can be given in rev-vdW-DF2, r²SCAN+rVV10, optB88-vdW and RPBE. The precursor's carbon has no sink in the model's main runs, so any that stays shuts the face, and limits the growth by assumption. A lack of deposition by the precursor alone, or a window's upper end, is therefore no sign that it's stable. In the other limit, if its carbon can also become graphite with no barrier, which may be too easy, the precursor alone first goes on depositing at 400 °C in rev-vdW-DF2."}, {"member": "Ir(acac)(CO)2", "note": "No temperature can be given in RPBE. The precursor's carbon has no sink in the model's main runs, so any that stays shuts the face, and limits the growth by assumption. A lack of deposition by the precursor alone, or a window's upper end, is therefore no sign that it's stable. In the other limit, if its carbon can also become graphite with no barrier, which may be too easy, the precursor alone first goes on depositing at 175 °C in rev-vdW-DF2.", "rev-vdW-DF2": 573.0, "r²SCAN+rVV10": 598.0, "optB88-vdW": 573.0}, {"member": "Ir(acac)3", "note": "No temperature can be given in rev-vdW-DF2, r²SCAN+rVV10, optB88-vdW and RPBE. The precursor's carbon has no sink in the model's main runs, so any that stays shuts the face, and limits the growth by assumption. A lack of deposition by the precursor alone, or a window's upper end, is therefore no sign that it's stable."}, {"member": "Ir(cod)Cp", "note": "No temperature can be given in rev-vdW-DF2, r²SCAN+rVV10, optB88-vdW and RPBE. With shared crowding, 923 K. The precursor's carbon has no sink in the model's main runs, so any that stays shuts the face, and limits the growth by assumption. A lack of deposition by the precursor alone, or a window's upper end, is therefore no sign that it's stable. In the other limit, if its carbon can also become graphite with no barrier, which may be too easy, the precursor alone first goes on depositing at 450 °C in rev-vdW-DF2."}, {"member": "Ir(hfac)(CO)2", "note": "No temperature can be given in rev-vdW-DF2, r²SCAN+rVV10, optB88-vdW and RPBE. The precursor's carbon has no sink in the model's main runs, so any that stays shuts the face, and limits the growth by assumption. A lack of deposition by the precursor alone, or a window's upper end, is therefore no sign that it's stable. In the other limit, if its carbon can also become graphite with no barrier, which may be too easy, the precursor alone still stops up to 650 °C in rev-vdW-DF2. Other residues, or fragments that don't reach bare C, can still shut the face, so that is no sign of stability either."}, {"member": "IrCl(CO)3", "note": "The precursor's carbon has no sink in the model's main runs, so any that stays shuts the face, and limits the growth by assumption. A lack of deposition by the precursor alone, or a window's upper end, is therefore no sign that it's stable. In the other limit, if its carbon can also become graphite with no barrier, which may be too easy, the precursor alone first goes on depositing at 200 °C in rev-vdW-DF2. IrCl3 (which is assumed to be as volatile as IrI3) leaves as fast as its vapour pressure in the model allows at 525 to 600 °C in rev-vdW-DF2; 575 to 650 °C in r²SCAN+rVV10; 550 to 650 °C in optB88-vdW. That rate is an upper bound, and the pressure can be several powers of ten off, so any etching, onset or end of growth there is unsure.", "r²SCAN+rVV10": 523.0}, {"member": "IrCl3", "note": "In rev-vdW-DF2, if it is as volatile as IrI3, IrCl3's dose is over 10,000 times its vapour pressure at 50 to 600 °C, so it would probably just condense there. The model doesn't let it, so any growth there may be false."}, {"member": "IrCp(CO)2", "note": "No temperature can be given in rev-vdW-DF2, r²SCAN+rVV10, optB88-vdW and RPBE. As the precursor lands, a ligand already lets go of much of its hold on the metal, so its binding includes that, and its first barriers aren't those of the whole molecule. Whether a search finds such a form is partly chance, and can make similar precursors' binding differ by over 2 eV. The precursor's carbon has no sink in the model's main runs, so any that stays shuts the face, and limits the growth by assumption. A lack of deposition by the precursor alone, or a window's upper end, is therefore no sign that it's stable. In the other limit, if its carbon can also become graphite with no barrier, which may be too easy, the precursor alone first goes on depositing at 450 °C in rev-vdW-DF2."}, {"member": "IrH(CO)4", "note": "With shared crowding, 373 K. The precursor's carbon has no sink in the model's main runs, so any that stays shuts the face, and limits the growth by assumption. A lack of deposition by the precursor alone, or a window's upper end, is therefore no sign that it's stable. In the other limit, if its carbon can also become graphite with no barrier, which may be too easy, the precursor alone first goes on depositing at 75 °C in rev-vdW-DF2.", "rev-vdW-DF2": 348.0, "r²SCAN+rVV10": 373.0, "optB88-vdW": 348.0, "RPBE": 348.0}, {"member": "IrH(PF3)4", "note": "None up to 923 K in rev-vdW-DF2 and RPBE.", "r²SCAN+rVV10": 373.0, "optB88-vdW": 448.0}]}, {"quantity": "the lowest temperature at which one dose of the precursor by itself leaves a C atom a nm² in broken ligands, in K", "methods_and_checks": ["Our own mean-field simulations of thermal ALD on one face of the film, every 25 °C from 50 to 650 °C, with rate constants from plane-wave DFT: rev-vdW-DF2's structures and vibrations, and each functional's single points. The model has only the film's own surface and buries free carbon only where a quantity says so, so it can miss the decomposition that ends a real window. It assumes that by-products never return, so that an uphill cycle can run, that a dose of Si or B limits itself, and that just one layer of a compound film can react in a cycle, and mixes freely. It also assumes that H and a co-reactant's own species don't crowd the precursor's, though in DFT's layers they do. Many windows rest on that, so a note gives rev-vdW-DF2's value with shared crowding where it differs. Each cycle has its own list of steps, whose choice can change a carbon-bearing precursor's growth hundreds of times, and decide whether there is any. A full layer can jam, since a step's products need their whole size in it, which can give a false lack of growth. Growth can be very sensitive to those sizes: making one residue 7% smaller cut one cycle's a hundredfold, and giving fragments that differ only in H their own sizes, in place of one, moved some onsets by over 200 K, in several functionals alike. Growth counts as the film's where it's near its composition, the precursor doesn't go on depositing with its residues, and no one foreign solid stays favoured, with over one atom a nm² of its foreign elements on the face, through all the doses (in unlimited growth, the precursor's) of the last cycle, or of most of the last ones where they swing. One usually is after some dose, so a real film may be impure. Growth doesn't count as self-limited where a longer dose of the precursor, or of a co-reactant with Al or Zn, was found to raise the deposit steeply, to several layers. All four functionals put every checked deposition from a halide, a carbonyl or RuO4 too far uphill, by about half of its enthalpy's mean size, so a lack of growth, or etching, may be false even where they agree. This model missed our pass mark against published processes (70% of each outcome right, and temperatures within 50 K, better than guessing their median and 75% in order). So did an earlier version, whose cases guided its changes. It ran at its own doses, on flat faces, and is fitted to no case, but wasn't built blind to any. Growth counted, self-limited or not, at any temperature that the paper tried, unless one foreign solid stayed favoured. The figures are rev-vdW-DF2's. Its new cases are too few for a pass. Of 6 processes that grew the metal, it grew it in 3, but all of those are just old cases with one more dose. In 6 that grew an oxide or a nitride, it grew no metal, but nothing else either. For 7 precursors, its temperatures of decomposition were a mean 219 K from the published ones (42% of the absolute temperature; +162 K with its sign), or 120 K (23%; +40 K) if their carbon can become graphite, against 85 K for guessing their median. Many of the published ones are only upper bounds, and one is disputed. On the old cases, which are no test of the changes, it grew the metal in 19 of the 24 that did (RPBE in 4, and rev-vdW-DF2 in 2 if every adsorbate crowds every other), and wrongly in 3 of the 11 that didn't. It was off by 78 K (16%; +58 K) in 18 lowest reported temperatures of growth, against 47 K for guessing, and by 267 K (50%; +255 K) in 8 of decomposition, or 126 K (24%; +37 K) with graphite, against 86 K. Temperatures outside 50 to 650 °C count as those ends, and without graphite 9 of the 15 precursors didn't decompose below 650 °C. Most of the processes that grew the metal burn the ligands of Ru, Rh or Ir, and none confirms the model's growth from a chloride, or of a silicide or an aluminide. The model also missed our pass mark on published processes for Co, Cu, Ni, Pt, W and four nitrides, with no silicide or aluminide among them. They were listed beforehand, but the model was then changed after runs on closely related cycles, and a few weren't calculated. In rev-vdW-DF2 it grew the metal in 13 of 15 that did (7 if every adsorbate crowds every other, and 4 in RPBE), though two of those were only a Cu precursor's own decomposition. The count stayed at 13 until more of nitrogen's steps were added, which made it 14, but that came after these results had been seen, so the gain is no test. It grew the metal in just 2 of 12 more that had been set aside as poorer tests. It grew a conducting nitride in 2 of 10 that did, and only from 450 °C. Of 28 that gave an oxide, another nitride or nothing, it wrongly grew the conductor in 11 (4 with that crowding), and nothing in 14. With O₂ or O₃ as the only co-reactant, all 12 processes of Co, Cu, Ni and W really gave oxides, but it gave the metal in 7. It was off by a mean 122 K (23% of the absolute temperature; +89 K with its sign) in 11 lowest reported temperatures of growth, most of all on the nitrides, against 79 K for guessing their median. In 11 temperatures of decomposition, many only bounds and none on Cu or Ni, it was off by 264 K (51%; +264 K), or 135 K (26%; +84 K) with graphite, against 66 K. Those figures count as 650 °C the 2 that didn't grow below that, and the 7 that didn't decompose (1 with graphite)."], "members": [{"member": "Ir(C2H4)2(acac)", "note": "None up to 923 K in RPBE. Perhaps lower in rev-vdW-DF2, r²SCAN+rVV10 and optB88-vdW. Its outcome depends on steps whose tops weren't found. The precursor's carbon has no sink in the model's main runs, so any that stays shuts the face, and limits the growth by assumption. A lack of deposition by the precursor alone, or a window's upper end, is therefore no sign that it's stable."}, {"member": "Ir(C2H4)2Cp", "note": "None up to 923 K in RPBE. Perhaps lower in rev-vdW-DF2, r²SCAN+rVV10 and optB88-vdW. The precursor's carbon has no sink in the model's main runs, so any that stays shuts the face, and limits the growth by assumption. A lack of deposition by the precursor alone, or a window's upper end, is therefore no sign that it's stable. In the other limit, if its carbon can also become graphite with no barrier, which may be too easy, the precursor alone first goes on depositing at 400 °C in rev-vdW-DF2."}, {"member": "Ir(CH2CHCH2)(CO)3", "note": "Perhaps lower in rev-vdW-DF2, r²SCAN+rVV10 and optB88-vdW. With shared crowding, 398 K. The precursor's carbon has no sink in the model's main runs, so any that stays shuts the face, and limits the growth by assumption. A lack of deposition by the precursor alone, or a window's upper end, is therefore no sign that it's stable. In the other limit, if its carbon can also become graphite with no barrier, which may be too easy, the precursor alone first goes on depositing at 75 °C in rev-vdW-DF2."}, {"member": "Ir(CH2CHCH2)3", "note": "None up to 923 K in RPBE. Perhaps lower in rev-vdW-DF2, r²SCAN+rVV10 and optB88-vdW. As the precursor lands, a ligand already lets go of much of its hold on the metal, so its binding includes that, and its first barriers aren't those of the whole molecule. Whether a search finds such a form is partly chance, and can make similar precursors' binding differ by over 2 eV. The precursor's carbon has no sink in the model's main runs, so any that stays shuts the face, and limits the growth by assumption. A lack of deposition by the precursor alone, or a window's upper end, is therefore no sign that it's stable. In the other limit, if its carbon can also become graphite with no barrier, which may be too easy, the precursor alone first goes on depositing at 200 °C in rev-vdW-DF2."}, {"member": "Ir(CH2CHCHCH2)Cp", "note": "None up to 923 K in RPBE. Perhaps lower in rev-vdW-DF2, r²SCAN+rVV10 and optB88-vdW. The precursor's carbon has no sink in the model's main runs, so any that stays shuts the face, and limits the growth by assumption. A lack of deposition by the precursor alone, or a window's upper end, is therefore no sign that it's stable. In the other limit, if its carbon can also become graphite with no barrier, which may be too easy, the precursor alone first goes on depositing at 475 °C in rev-vdW-DF2."}, {"member": "Ir(EtCp)(CO)2", "note": "Perhaps lower in rev-vdW-DF2, r²SCAN+rVV10 and optB88-vdW. As the precursor lands, a ligand already lets go of much of its hold on the metal, so its binding includes that, and its first barriers aren't those of the whole molecule. Whether a search finds such a form is partly chance, and can make similar precursors' binding differ by over 2 eV. The precursor's carbon has no sink in the model's main runs, so any that stays shuts the face, and limits the growth by assumption. A lack of deposition by the precursor alone, or a window's upper end, is therefore no sign that it's stable.", "RPBE": 523.0}, {"member": "Ir(EtCp)(chd)", "note": "None up to 923 K in RPBE. Perhaps lower in rev-vdW-DF2, r²SCAN+rVV10 and optB88-vdW. The precursor's carbon has no sink in the model's main runs, so any that stays shuts the face, and limits the growth by assumption. A lack of deposition by the precursor alone, or a window's upper end, is therefore no sign that it's stable. In the other limit, if its carbon can also become graphite with no barrier, which may be too easy, the precursor alone first goes on depositing at 350 °C in rev-vdW-DF2."}, {"member": "Ir(EtCp)(cod)", "note": "None up to 923 K in RPBE. Perhaps lower in rev-vdW-DF2, r²SCAN+rVV10 and optB88-vdW. The precursor's carbon has no sink in the model's main runs, so any that stays shuts the face, and limits the growth by assumption. A lack of deposition by the precursor alone, or a window's upper end, is therefore no sign that it's stable. In the other limit, if its carbon can also become graphite with no barrier, which may be too easy, the precursor alone first goes on depositing at 350 °C in rev-vdW-DF2."}, {"member": "Ir(Me-amd)(CO)2", "note": "Perhaps lower in rev-vdW-DF2, r²SCAN+rVV10 and optB88-vdW. The precursor's carbon has no sink in the model's main runs, so any that stays shuts the face, and limits the growth by assumption. A lack of deposition by the precursor alone, or a window's upper end, is therefore no sign that it's stable. In the other limit, if its carbon can also become graphite with no barrier, which may be too easy, the precursor alone first goes on depositing at 175 °C in rev-vdW-DF2.", "RPBE": 448.0}, {"member": "Ir(MeCp)(chd)", "note": "None up to 923 K in RPBE. Perhaps lower in rev-vdW-DF2, r²SCAN+rVV10 and optB88-vdW. The precursor's carbon has no sink in the model's main runs, so any that stays shuts the face, and limits the growth by assumption. A lack of deposition by the precursor alone, or a window's upper end, is therefore no sign that it's stable. In the other limit, if its carbon can also become graphite with no barrier, which may be too easy, the precursor alone first goes on depositing at 425 °C in rev-vdW-DF2."}, {"member": "Ir(MeCp)(cod)", "note": "None up to 923 K in RPBE. Perhaps lower in rev-vdW-DF2, r²SCAN+rVV10 and optB88-vdW. The precursor's carbon has no sink in the model's main runs, so any that stays shuts the face, and limits the growth by assumption. A lack of deposition by the precursor alone, or a window's upper end, is therefore no sign that it's stable. In the other limit, if its carbon can also become graphite with no barrier, which may be too easy, the precursor alone first goes on depositing at 400 °C in rev-vdW-DF2."}, {"member": "Ir(acac)(CO)2", "note": "None up to 923 K in RPBE. Perhaps lower in rev-vdW-DF2, r²SCAN+rVV10 and optB88-vdW. The precursor's carbon has no sink in the model's main runs, so any that stays shuts the face, and limits the growth by assumption. A lack of deposition by the precursor alone, or a window's upper end, is therefore no sign that it's stable. In the other limit, if its carbon can also become graphite with no barrier, which may be too easy, the precursor alone first goes on depositing at 175 °C in rev-vdW-DF2."}, {"member": "Ir(acac)3", "note": "None up to 923 K in RPBE. Perhaps lower in rev-vdW-DF2, r²SCAN+rVV10 and optB88-vdW. The precursor's carbon has no sink in the model's main runs, so any that stays shuts the face, and limits the growth by assumption. A lack of deposition by the precursor alone, or a window's upper end, is therefore no sign that it's stable."}, {"member": "Ir(cod)Cp", "note": "None up to 923 K in RPBE. Perhaps lower in rev-vdW-DF2, r²SCAN+rVV10 and optB88-vdW. The precursor's carbon has no sink in the model's main runs, so any that stays shuts the face, and limits the growth by assumption. A lack of deposition by the precursor alone, or a window's upper end, is therefore no sign that it's stable. In the other limit, if its carbon can also become graphite with no barrier, which may be too easy, the precursor alone first goes on depositing at 450 °C in rev-vdW-DF2."}, {"member": "Ir(hfac)(CO)2", "note": "None up to 923 K in RPBE. Perhaps lower in rev-vdW-DF2, r²SCAN+rVV10 and optB88-vdW. The precursor's carbon has no sink in the model's main runs, so any that stays shuts the face, and limits the growth by assumption. A lack of deposition by the precursor alone, or a window's upper end, is therefore no sign that it's stable. In the other limit, if its carbon can also become graphite with no barrier, which may be too easy, the precursor alone still stops up to 650 °C in rev-vdW-DF2. Other residues, or fragments that don't reach bare C, can still shut the face, so that is no sign of stability either."}, {"member": "IrCl(CO)3", "note": "None up to 923 K in rev-vdW-DF2, r²SCAN+rVV10, optB88-vdW and RPBE. The precursor's carbon has no sink in the model's main runs, so any that stays shuts the face, and limits the growth by assumption. A lack of deposition by the precursor alone, or a window's upper end, is therefore no sign that it's stable. In the other limit, if its carbon can also become graphite with no barrier, which may be too easy, the precursor alone first goes on depositing at 200 °C in rev-vdW-DF2. IrCl3 (which is assumed to be as volatile as IrI3) leaves as fast as its vapour pressure in the model allows at 525 to 600 °C in rev-vdW-DF2; 575 to 650 °C in r²SCAN+rVV10; 550 to 650 °C in optB88-vdW. That rate is an upper bound, and the pressure can be several powers of ten off, so any etching, onset or end of growth there is unsure."}, {"member": "IrCp(CO)2", "note": "Perhaps lower in rev-vdW-DF2, r²SCAN+rVV10 and optB88-vdW. With shared crowding, 373 K. As the precursor lands, a ligand already lets go of much of its hold on the metal, so its binding includes that, and its first barriers aren't those of the whole molecule. Whether a search finds such a form is partly chance, and can make similar precursors' binding differ by over 2 eV. The precursor's carbon has no sink in the model's main runs, so any that stays shuts the face, and limits the growth by assumption. A lack of deposition by the precursor alone, or a window's upper end, is therefore no sign that it's stable. In the other limit, if its carbon can also become graphite with no barrier, which may be too easy, the precursor alone first goes on depositing at 450 °C in rev-vdW-DF2.", "RPBE": 598.0}, {"member": "IrH(CO)4", "note": "None up to 923 K in rev-vdW-DF2, r²SCAN+rVV10, optB88-vdW and RPBE. The precursor's carbon has no sink in the model's main runs, so any that stays shuts the face, and limits the growth by assumption. A lack of deposition by the precursor alone, or a window's upper end, is therefore no sign that it's stable. In the other limit, if its carbon can also become graphite with no barrier, which may be too easy, the precursor alone first goes on depositing at 75 °C in rev-vdW-DF2."}]}, {"quantity": "the lowest temperature at which the precursor by itself goes on depositing if its carbon can also become graphite with no barrier, in K", "methods_and_checks": ["Our own mean-field simulations of thermal ALD on one face of the film, every 25 °C from 50 to 650 °C, with rate constants from plane-wave DFT: rev-vdW-DF2's structures and vibrations, and each functional's single points. The model has only the film's own surface and buries free carbon only where a quantity says so, so it can miss the decomposition that ends a real window. It assumes that by-products never return, so that an uphill cycle can run, that a dose of Si or B limits itself, and that just one layer of a compound film can react in a cycle, and mixes freely. It also assumes that H and a co-reactant's own species don't crowd the precursor's, though in DFT's layers they do. Many windows rest on that, so a note gives rev-vdW-DF2's value with shared crowding where it differs. Each cycle has its own list of steps, whose choice can change a carbon-bearing precursor's growth hundreds of times, and decide whether there is any. A full layer can jam, since a step's products need their whole size in it, which can give a false lack of growth. Growth can be very sensitive to those sizes: making one residue 7% smaller cut one cycle's a hundredfold, and giving fragments that differ only in H their own sizes, in place of one, moved some onsets by over 200 K, in several functionals alike. Growth counts as the film's where it's near its composition, the precursor doesn't go on depositing with its residues, and no one foreign solid stays favoured, with over one atom a nm² of its foreign elements on the face, through all the doses (in unlimited growth, the precursor's) of the last cycle, or of most of the last ones where they swing. One usually is after some dose, so a real film may be impure. Growth doesn't count as self-limited where a longer dose of the precursor, or of a co-reactant with Al or Zn, was found to raise the deposit steeply, to several layers. All four functionals put every checked deposition from a halide, a carbonyl or RuO4 too far uphill, by about half of its enthalpy's mean size, so a lack of growth, or etching, may be false even where they agree. This model missed our pass mark against published processes (70% of each outcome right, and temperatures within 50 K, better than guessing their median and 75% in order). So did an earlier version, whose cases guided its changes. It ran at its own doses, on flat faces, and is fitted to no case, but wasn't built blind to any. Growth counted, self-limited or not, at any temperature that the paper tried, unless one foreign solid stayed favoured. The figures are rev-vdW-DF2's. Its new cases are too few for a pass. Of 6 processes that grew the metal, it grew it in 3, but all of those are just old cases with one more dose. In 6 that grew an oxide or a nitride, it grew no metal, but nothing else either. For 7 precursors, its temperatures of decomposition were a mean 219 K from the published ones (42% of the absolute temperature; +162 K with its sign), or 120 K (23%; +40 K) if their carbon can become graphite, against 85 K for guessing their median. Many of the published ones are only upper bounds, and one is disputed. On the old cases, which are no test of the changes, it grew the metal in 19 of the 24 that did (RPBE in 4, and rev-vdW-DF2 in 2 if every adsorbate crowds every other), and wrongly in 3 of the 11 that didn't. It was off by 78 K (16%; +58 K) in 18 lowest reported temperatures of growth, against 47 K for guessing, and by 267 K (50%; +255 K) in 8 of decomposition, or 126 K (24%; +37 K) with graphite, against 86 K. Temperatures outside 50 to 650 °C count as those ends, and without graphite 9 of the 15 precursors didn't decompose below 650 °C. Most of the processes that grew the metal burn the ligands of Ru, Rh or Ir, and none confirms the model's growth from a chloride, or of a silicide or an aluminide. The model also missed our pass mark on published processes for Co, Cu, Ni, Pt, W and four nitrides, with no silicide or aluminide among them. They were listed beforehand, but the model was then changed after runs on closely related cycles, and a few weren't calculated. In rev-vdW-DF2 it grew the metal in 13 of 15 that did (7 if every adsorbate crowds every other, and 4 in RPBE), though two of those were only a Cu precursor's own decomposition. The count stayed at 13 until more of nitrogen's steps were added, which made it 14, but that came after these results had been seen, so the gain is no test. It grew the metal in just 2 of 12 more that had been set aside as poorer tests. It grew a conducting nitride in 2 of 10 that did, and only from 450 °C. Of 28 that gave an oxide, another nitride or nothing, it wrongly grew the conductor in 11 (4 with that crowding), and nothing in 14. With O₂ or O₃ as the only co-reactant, all 12 processes of Co, Cu, Ni and W really gave oxides, but it gave the metal in 7. It was off by a mean 122 K (23% of the absolute temperature; +89 K with its sign) in 11 lowest reported temperatures of growth, most of all on the nitrides, against 79 K for guessing their median. In 11 temperatures of decomposition, many only bounds and none on Cu or Ni, it was off by 264 K (51%; +264 K), or 135 K (26%; +84 K) with graphite, against 66 K. Those figures count as 650 °C the 2 that didn't grow below that, and the 7 that didn't decompose (1 with graphite)."], "members": [{"member": "Ir(C2H4)2(acac)", "note": "No temperature can be given in RPBE. With shared crowding, 448 K. Its outcome depends on steps whose tops weren't found. The precursor's carbon has no sink in the model's main runs, so any that stays shuts the face, and limits the growth by assumption. A lack of deposition by the precursor alone, or a window's upper end, is therefore no sign that it's stable.", "rev-vdW-DF2": 423.0, "optB88-vdW": 423.0}, {"member": "Ir(C2H4)2Cp", "note": "No temperature can be given in RPBE. The precursor's carbon has no sink in the model's main runs, so any that stays shuts the face, and limits the growth by assumption. A lack of deposition by the precursor alone, or a window's upper end, is therefore no sign that it's stable. In the other limit, if its carbon can also become graphite with no barrier, which may be too easy, the precursor alone first goes on depositing at 400 °C in rev-vdW-DF2.", "rev-vdW-DF2": 673.0, "r²SCAN+rVV10": 698.0, "optB88-vdW": 673.0}, {"member": "Ir(CH2CHCH2)(CO)3", "note": "With shared crowding, 373 K. The precursor's carbon has no sink in the model's main runs, so any that stays shuts the face, and limits the growth by assumption. A lack of deposition by the precursor alone, or a window's upper end, is therefore no sign that it's stable. In the other limit, if its carbon can also become graphite with no barrier, which may be too easy, the precursor alone first goes on depositing at 75 °C in rev-vdW-DF2.", "rev-vdW-DF2": 348.0, "r²SCAN+rVV10": 373.0, "optB88-vdW": 348.0}, {"member": "Ir(CH2CHCH2)3", "note": "No temperature can be given in RPBE. As the precursor lands, a ligand already lets go of much of its hold on the metal, so its binding includes that, and its first barriers aren't those of the whole molecule. Whether a search finds such a form is partly chance, and can make similar precursors' binding differ by over 2 eV. The precursor's carbon has no sink in the model's main runs, so any that stays shuts the face, and limits the growth by assumption. A lack of deposition by the precursor alone, or a window's upper end, is therefore no sign that it's stable. In the other limit, if its carbon can also become graphite with no barrier, which may be too easy, the precursor alone first goes on depositing at 200 °C in rev-vdW-DF2.", "r²SCAN+rVV10": 523.0}, {"member": "Ir(CH2CHCHCH2)Cp", "note": "No temperature can be given in RPBE. With shared crowding, 723 K. The precursor's carbon has no sink in the model's main runs, so any that stays shuts the face, and limits the growth by assumption. A lack of deposition by the precursor alone, or a window's upper end, is therefore no sign that it's stable. In the other limit, if its carbon can also become graphite with no barrier, which may be too easy, the precursor alone first goes on depositing at 475 °C in rev-vdW-DF2.", "rev-vdW-DF2": 748.0, "r²SCAN+rVV10": 773.0, "optB88-vdW": 748.0}, {"member": "Ir(EtCp)(CO)2", "note": "With shared crowding, 373 K. As the precursor lands, a ligand already lets go of much of its hold on the metal, so its binding includes that, and its first barriers aren't those of the whole molecule. Whether a search finds such a form is partly chance, and can make similar precursors' binding differ by over 2 eV. The precursor's carbon has no sink in the model's main runs, so any that stays shuts the face, and limits the growth by assumption. A lack of deposition by the precursor alone, or a window's upper end, is therefore no sign that it's stable.", "r²SCAN+rVV10": 573.0, "RPBE": 598.0}, {"member": "Ir(EtCp)(chd)", "note": "No temperature can be given in RPBE. The precursor's carbon has no sink in the model's main runs, so any that stays shuts the face, and limits the growth by assumption. A lack of deposition by the precursor alone, or a window's upper end, is therefore no sign that it's stable. In the other limit, if its carbon can also become graphite with no barrier, which may be too easy, the precursor alone first goes on depositing at 350 °C in rev-vdW-DF2.", "rev-vdW-DF2": 623.0, "r²SCAN+rVV10": 673.0, "optB88-vdW": 623.0}, {"member": "Ir(EtCp)(cod)", "note": "No temperature can be given in RPBE. The precursor's carbon has no sink in the model's main runs, so any that stays shuts the face, and limits the growth by assumption. A lack of deposition by the precursor alone, or a window's upper end, is therefore no sign that it's stable. In the other limit, if its carbon can also become graphite with no barrier, which may be too easy, the precursor alone first goes on depositing at 350 °C in rev-vdW-DF2.", "rev-vdW-DF2": 623.0, "r²SCAN+rVV10": 698.0, "optB88-vdW": 623.0}, {"member": "Ir(Me-amd)(CO)2", "note": "With shared crowding, 398 K. The precursor's carbon has no sink in the model's main runs, so any that stays shuts the face, and limits the growth by assumption. A lack of deposition by the precursor alone, or a window's upper end, is therefore no sign that it's stable. In the other limit, if its carbon can also become graphite with no barrier, which may be too easy, the precursor alone first goes on depositing at 175 °C in rev-vdW-DF2.", "rev-vdW-DF2": 448.0, "optB88-vdW": 448.0}, {"member": "Ir(MeCp)(chd)", "note": "No temperature can be given in RPBE. With shared crowding, 673 K. The precursor's carbon has no sink in the model's main runs, so any that stays shuts the face, and limits the growth by assumption. A lack of deposition by the precursor alone, or a window's upper end, is therefore no sign that it's stable. In the other limit, if its carbon can also become graphite with no barrier, which may be too easy, the precursor alone first goes on depositing at 425 °C in rev-vdW-DF2.", "rev-vdW-DF2": 698.0, "r²SCAN+rVV10": 748.0, "optB88-vdW": 673.0}, {"member": "Ir(MeCp)(cod)", "note": "No temperature can be given in RPBE. With shared crowding, 648 K. The precursor's carbon has no sink in the model's main runs, so any that stays shuts the face, and limits the growth by assumption. A lack of deposition by the precursor alone, or a window's upper end, is therefore no sign that it's stable. In the other limit, if its carbon can also become graphite with no barrier, which may be too easy, the precursor alone first goes on depositing at 400 °C in rev-vdW-DF2.", "rev-vdW-DF2": 673.0, "r²SCAN+rVV10": 673.0, "optB88-vdW": 773.0}, {"member": "Ir(acac)(CO)2", "note": "The precursor's carbon has no sink in the model's main runs, so any that stays shuts the face, and limits the growth by assumption. A lack of deposition by the precursor alone, or a window's upper end, is therefore no sign that it's stable. In the other limit, if its carbon can also become graphite with no barrier, which may be too easy, the precursor alone first goes on depositing at 175 °C in rev-vdW-DF2.", "rev-vdW-DF2": 448.0, "optB88-vdW": 448.0, "RPBE": 523.0}, {"member": "Ir(acac)3", "note": "No temperature can be given in RPBE. The precursor's carbon has no sink in the model's main runs, so any that stays shuts the face, and limits the growth by assumption. A lack of deposition by the precursor alone, or a window's upper end, is therefore no sign that it's stable."}, {"member": "Ir(cod)Cp", "note": "No temperature can be given in RPBE. With shared crowding, 698 K. The precursor's carbon has no sink in the model's main runs, so any that stays shuts the face, and limits the growth by assumption. A lack of deposition by the precursor alone, or a window's upper end, is therefore no sign that it's stable. In the other limit, if its carbon can also become graphite with no barrier, which may be too easy, the precursor alone first goes on depositing at 450 °C in rev-vdW-DF2.", "rev-vdW-DF2": 723.0, "r²SCAN+rVV10": 773.0, "optB88-vdW": 748.0}, {"member": "Ir(hfac)(CO)2", "note": "No temperature can be given in rev-vdW-DF2, r²SCAN+rVV10, optB88-vdW and RPBE. The precursor's carbon has no sink in the model's main runs, so any that stays shuts the face, and limits the growth by assumption. A lack of deposition by the precursor alone, or a window's upper end, is therefore no sign that it's stable. In the other limit, if its carbon can also become graphite with no barrier, which may be too easy, the precursor alone still stops up to 650 °C in rev-vdW-DF2. Other residues, or fragments that don't reach bare C, can still shut the face, so that is no sign of stability either."}, {"member": "IrCl(CO)3", "note": "The precursor's carbon has no sink in the model's main runs, so any that stays shuts the face, and limits the growth by assumption. A lack of deposition by the precursor alone, or a window's upper end, is therefore no sign that it's stable. In the other limit, if its carbon can also become graphite with no barrier, which may be too easy, the precursor alone first goes on depositing at 200 °C in rev-vdW-DF2. IrCl3 (which is assumed to be as volatile as IrI3) leaves as fast as its vapour pressure in the model allows at 525 to 600 °C in rev-vdW-DF2; 575 to 650 °C in r²SCAN+rVV10; 550 to 650 °C in optB88-vdW. That rate is an upper bound, and the pressure can be several powers of ten off, so any etching, onset or end of growth there is unsure.", "r²SCAN+rVV10": 523.0}, {"member": "IrCp(CO)2", "note": "As the precursor lands, a ligand already lets go of much of its hold on the metal, so its binding includes that, and its first barriers aren't those of the whole molecule. Whether a search finds such a form is partly chance, and can make similar precursors' binding differ by over 2 eV. The precursor's carbon has no sink in the model's main runs, so any that stays shuts the face, and limits the growth by assumption. A lack of deposition by the precursor alone, or a window's upper end, is therefore no sign that it's stable. In the other limit, if its carbon can also become graphite with no barrier, which may be too easy, the precursor alone first goes on depositing at 450 °C in rev-vdW-DF2.", "rev-vdW-DF2": 723.0, "r²SCAN+rVV10": 748.0, "optB88-vdW": 723.0, "RPBE": 673.0}, {"member": "IrH(CO)4", "note": "With shared crowding, 373 K. The precursor's carbon has no sink in the model's main runs, so any that stays shuts the face, and limits the growth by assumption. A lack of deposition by the precursor alone, or a window's upper end, is therefore no sign that it's stable. In the other limit, if its carbon can also become graphite with no barrier, which may be too easy, the precursor alone first goes on depositing at 75 °C in rev-vdW-DF2.", "rev-vdW-DF2": 348.0, "r²SCAN+rVV10": 373.0, "optB88-vdW": 348.0, "RPBE": 348.0}]}, {"quantity": "the width of the film's window of self-limited growth up to 400 °C, in K (25 for each temperature in it)", "methods_and_checks": ["Our own mean-field simulations of thermal ALD on one face of the film, every 25 °C from 50 to 650 °C, with rate constants from plane-wave DFT: rev-vdW-DF2's structures and vibrations, and each functional's single points. The model has only the film's own surface and buries free carbon only where a quantity says so, so it can miss the decomposition that ends a real window. It assumes that by-products never return, so that an uphill cycle can run, that a dose of Si or B limits itself, and that just one layer of a compound film can react in a cycle, and mixes freely. It also assumes that H and a co-reactant's own species don't crowd the precursor's, though in DFT's layers they do. Many windows rest on that, so a note gives rev-vdW-DF2's value with shared crowding where it differs. Each cycle has its own list of steps, whose choice can change a carbon-bearing precursor's growth hundreds of times, and decide whether there is any. A full layer can jam, since a step's products need their whole size in it, which can give a false lack of growth. Growth can be very sensitive to those sizes: making one residue 7% smaller cut one cycle's a hundredfold, and giving fragments that differ only in H their own sizes, in place of one, moved some onsets by over 200 K, in several functionals alike. Growth counts as the film's where it's near its composition, the precursor doesn't go on depositing with its residues, and no one foreign solid stays favoured, with over one atom a nm² of its foreign elements on the face, through all the doses (in unlimited growth, the precursor's) of the last cycle, or of most of the last ones where they swing. One usually is after some dose, so a real film may be impure. Growth doesn't count as self-limited where a longer dose of the precursor, or of a co-reactant with Al or Zn, was found to raise the deposit steeply, to several layers. All four functionals put every checked deposition from a halide, a carbonyl or RuO4 too far uphill, by about half of its enthalpy's mean size, so a lack of growth, or etching, may be false even where they agree. This model missed our pass mark against published processes (70% of each outcome right, and temperatures within 50 K, better than guessing their median and 75% in order). So did an earlier version, whose cases guided its changes. It ran at its own doses, on flat faces, and is fitted to no case, but wasn't built blind to any. Growth counted, self-limited or not, at any temperature that the paper tried, unless one foreign solid stayed favoured. The figures are rev-vdW-DF2's. Its new cases are too few for a pass. Of 6 processes that grew the metal, it grew it in 3, but all of those are just old cases with one more dose. In 6 that grew an oxide or a nitride, it grew no metal, but nothing else either. For 7 precursors, its temperatures of decomposition were a mean 219 K from the published ones (42% of the absolute temperature; +162 K with its sign), or 120 K (23%; +40 K) if their carbon can become graphite, against 85 K for guessing their median. Many of the published ones are only upper bounds, and one is disputed. On the old cases, which are no test of the changes, it grew the metal in 19 of the 24 that did (RPBE in 4, and rev-vdW-DF2 in 2 if every adsorbate crowds every other), and wrongly in 3 of the 11 that didn't. It was off by 78 K (16%; +58 K) in 18 lowest reported temperatures of growth, against 47 K for guessing, and by 267 K (50%; +255 K) in 8 of decomposition, or 126 K (24%; +37 K) with graphite, against 86 K. Temperatures outside 50 to 650 °C count as those ends, and without graphite 9 of the 15 precursors didn't decompose below 650 °C. Most of the processes that grew the metal burn the ligands of Ru, Rh or Ir, and none confirms the model's growth from a chloride, or of a silicide or an aluminide. The model also missed our pass mark on published processes for Co, Cu, Ni, Pt, W and four nitrides, with no silicide or aluminide among them. They were listed beforehand, but the model was then changed after runs on closely related cycles, and a few weren't calculated. In rev-vdW-DF2 it grew the metal in 13 of 15 that did (7 if every adsorbate crowds every other, and 4 in RPBE), though two of those were only a Cu precursor's own decomposition. The count stayed at 13 until more of nitrogen's steps were added, which made it 14, but that came after these results had been seen, so the gain is no test. It grew the metal in just 2 of 12 more that had been set aside as poorer tests. It grew a conducting nitride in 2 of 10 that did, and only from 450 °C. Of 28 that gave an oxide, another nitride or nothing, it wrongly grew the conductor in 11 (4 with that crowding), and nothing in 14. With O₂ or O₃ as the only co-reactant, all 12 processes of Co, Cu, Ni and W really gave oxides, but it gave the metal in 7. It was off by a mean 122 K (23% of the absolute temperature; +89 K with its sign) in 11 lowest reported temperatures of growth, most of all on the nitrides, against 79 K for guessing their median. In 11 temperatures of decomposition, many only bounds and none on Cu or Ni, it was off by 264 K (51%; +264 K), or 135 K (26%; +84 K) with graphite, against 66 K. Those figures count as 650 °C the 2 that didn't grow below that, and the 7 that didn't decompose (1 with graphite)."], "members": [{"member": "Ir(C2H4)2(acac)", "note": "With shared crowding, 0 K. The precursor's own deposition leaves 0 K of rev-vdW-DF2's window if its carbon can also become graphite with no barrier. The model keeps such atoms on top, for another dose to remove, so a real film may be less pure, or that solid. Its outcome depends on steps whose tops weren't found. The precursor's carbon has no sink in the model's main runs, so any that stays shuts the face, and limits the growth by assumption. A lack of deposition by the precursor alone, or a window's upper end, is therefore no sign that it's stable. IrO2 or IrO3 leaves as fast as its vapour pressure in the model allows at 325 to 650 °C in rev-vdW-DF2; 500 to 650 °C in r²SCAN+rVV10; 325 to 650 °C in optB88-vdW. That rate is an upper bound, and the pressure can be several powers of ten off, so any etching, onset or end of growth there is unsure. Up to 400 °C the film is etched as IrO3 in only some functionals (350 to 400 °C in rev-vdW-DF2; 50 to 400 °C in RPBE), so that may be their error. At 50 °C that gas's vapour pressure is about 1e-21 Pa in rev-vdW-DF2, 1e-30 Pa in r²SCAN+rVV10, 1e-22 Pa in optB88-vdW and 1e2 Pa in RPBE.", "rev-vdW-DF2": 175.0, "r²SCAN+rVV10": 125.0, "RPBE": 0.0}, {"member": "Ir(C2H4)2Cp", "note": "With shared crowding, 0 K. At 300 °C rev-vdW-DF2 favours solid C after Ir(C2H4)2Cp, by 0.87 eV an atom; and IrO2 after O2, by 0.40 eV an atom; and C after CH3OH, by 0.64 eV an atom. The model keeps such atoms on top, for another dose to remove, so a real film may be less pure, or that solid. The precursor's carbon has no sink in the model's main runs, so any that stays shuts the face, and limits the growth by assumption. A lack of deposition by the precursor alone, or a window's upper end, is therefore no sign that it's stable. In the other limit, if its carbon can also become graphite with no barrier, which may be too easy, the precursor alone first goes on depositing at 400 °C in rev-vdW-DF2. IrO2 or IrO3 leaves as fast as its vapour pressure in the model allows at 325 to 650 °C in rev-vdW-DF2; 500 to 650 °C in r²SCAN+rVV10; 350 to 650 °C in optB88-vdW. That rate is an upper bound, and the pressure can be several powers of ten off, so any etching, onset or end of growth there is unsure. At 300 °C in optB88-vdW the cycles don't settle, but swing, and their mean is given. Such swings need the model's uniform layer, and may not be real. Up to 400 °C the film is etched as IrO3 in only some functionals (350 to 400 °C in rev-vdW-DF2; 375 to 400 °C in optB88-vdW; 50 to 400 °C in RPBE), so that may be their error. At 50 °C that gas's vapour pressure is about 1e-21 Pa in rev-vdW-DF2, 1e-30 Pa in r²SCAN+rVV10, 1e-22 Pa in optB88-vdW and 1e2 Pa in RPBE.", "optB88-vdW": 25.0, "RPBE": 0.0}, {"member": "Ir(CH2CHCH2)(CO)3", "note": "With shared crowding, 25 K. The precursor's own deposition leaves 25 K of rev-vdW-DF2's window if its carbon can also become graphite with no barrier. At 250 °C rev-vdW-DF2 favours solid C after Ir(CH2CHCH2)(CO)3, by 1.20 eV an atom; and IrO2 after O2, by 0.46 eV an atom; and C after CH3OH, by 0.64 eV an atom. The model keeps such atoms on top, for another dose to remove, so a real film may be less pure, or that solid. The precursor's carbon has no sink in the model's main runs, so any that stays shuts the face, and limits the growth by assumption. A lack of deposition by the precursor alone, or a window's upper end, is therefore no sign that it's stable. In the other limit, if its carbon can also become graphite with no barrier, which may be too easy, the precursor alone first goes on depositing at 75 °C in rev-vdW-DF2. IrO2 or IrO3 leaves as fast as its vapour pressure in the model allows at 325 to 650 °C in rev-vdW-DF2; 500 to 650 °C in r²SCAN+rVV10; 325 to 650 °C in optB88-vdW. That rate is an upper bound, and the pressure can be several powers of ten off, so any etching, onset or end of growth there is unsure. Only thresholds tell the two apart, so it may still rise in step with the dose. Up to 400 °C the film is etched as IrO3 in only some functionals (50 to 400 °C in RPBE), so that may be their error. At 50 °C that gas's vapour pressure is about 1e-21 Pa in rev-vdW-DF2, 1e-30 Pa in r²SCAN+rVV10, 1e-22 Pa in optB88-vdW and 1e2 Pa in RPBE.", "RPBE": 0.0}, {"member": "Ir(CH2CHCH2)3", "note": "With shared crowding, 50 K. The precursor's own deposition leaves 75 K of rev-vdW-DF2's window if its carbon can also become graphite with no barrier. The model keeps such atoms on top, for another dose to remove, so a real film may be less pure, or that solid. As the precursor lands, a ligand already lets go of much of its hold on the metal, so its binding includes that, and its first barriers aren't those of the whole molecule. Whether a search finds such a form is partly chance, and can make similar precursors' binding differ by over 2 eV. The precursor's carbon has no sink in the model's main runs, so any that stays shuts the face, and limits the growth by assumption. A lack of deposition by the precursor alone, or a window's upper end, is therefore no sign that it's stable. In the other limit, if its carbon can also become graphite with no barrier, which may be too easy, the precursor alone first goes on depositing at 200 °C in rev-vdW-DF2. IrO2 or IrO3 leaves as fast as its vapour pressure in the model allows at 325 to 650 °C in rev-vdW-DF2; 500 to 650 °C in r²SCAN+rVV10; 325 to 650 °C in optB88-vdW. That rate is an upper bound, and the pressure can be several powers of ten off, so any etching, onset or end of growth there is unsure. Up to 400 °C the film is etched as IrO3 in only some functionals (375 to 400 °C in rev-vdW-DF2; 400 °C in optB88-vdW; 50 to 400 °C in RPBE), so that may be their error. At 50 °C that gas's vapour pressure is about 1e-21 Pa in rev-vdW-DF2, 1e-30 Pa in r²SCAN+rVV10, 1e-22 Pa in optB88-vdW and 1e2 Pa in RPBE.", "optB88-vdW": 175.0, "RPBE": 0.0}, {"member": "Ir(CH2CHCHCH2)Cp", "note": "With shared crowding, 0 K. At 275 °C rev-vdW-DF2 favours solid C after Ir(CH2CHCHCH2)Cp, by 0.97 eV an atom; and IrO2 after O2, by 0.43 eV an atom; and C after CH3OH, by 0.63 eV an atom. The model keeps such atoms on top, for another dose to remove, so a real film may be less pure, or that solid. The precursor's carbon has no sink in the model's main runs, so any that stays shuts the face, and limits the growth by assumption. A lack of deposition by the precursor alone, or a window's upper end, is therefore no sign that it's stable. In the other limit, if its carbon can also become graphite with no barrier, which may be too easy, the precursor alone first goes on depositing at 475 °C in rev-vdW-DF2. IrO2 or IrO3 leaves as fast as its vapour pressure in the model allows at 325 to 650 °C in rev-vdW-DF2; 500 to 650 °C in r²SCAN+rVV10; 325 to 650 °C in optB88-vdW. That rate is an upper bound, and the pressure can be several powers of ten off, so any etching, onset or end of growth there is unsure. Up to 400 °C the film is etched as IrO3 in only some functionals (350 to 400 °C in rev-vdW-DF2; 375 to 400 °C in optB88-vdW; 50 to 400 °C in RPBE), so that may be their error. At 50 °C that gas's vapour pressure is about 1e-21 Pa in rev-vdW-DF2, 1e-30 Pa in r²SCAN+rVV10, 1e-22 Pa in optB88-vdW and 1e2 Pa in RPBE.", "rev-vdW-DF2": 125.0, "optB88-vdW": 0.0, "RPBE": 0.0}, {"member": "Ir(EtCp)(CO)2", "note": "As the precursor lands, a ligand already lets go of much of its hold on the metal, so its binding includes that, and its first barriers aren't those of the whole molecule. Whether a search finds such a form is partly chance, and can make similar precursors' binding differ by over 2 eV. The precursor's carbon has no sink in the model's main runs, so any that stays shuts the face, and limits the growth by assumption. A lack of deposition by the precursor alone, or a window's upper end, is therefore no sign that it's stable. IrO2 or IrO3 leaves as fast as its vapour pressure in the model allows at 325 to 650 °C in rev-vdW-DF2; 500 to 650 °C in r²SCAN+rVV10; 350 to 650 °C in optB88-vdW. That rate is an upper bound, and the pressure can be several powers of ten off, so any etching, onset or end of growth there is unsure. Up to 400 °C the film is etched as IrO3 in only some functionals (50 to 400 °C in RPBE), so that may be their error. At 50 °C that gas's vapour pressure is about 1e-21 Pa in rev-vdW-DF2, 1e-30 Pa in r²SCAN+rVV10, 1e-22 Pa in optB88-vdW and 1e2 Pa in RPBE.", "rev-vdW-DF2": 0.0, "optB88-vdW": 0.0, "RPBE": 0.0}, {"member": "Ir(EtCp)(chd)", "note": "With shared crowding, 0 K. At 300 °C rev-vdW-DF2 favours solid C after Ir(EtCp)(chd), by 0.63 eV an atom; and IrO2 after O2, by 0.40 eV an atom; and C after CH3OH, by 0.62 eV an atom. The model keeps such atoms on top, for another dose to remove, so a real film may be less pure, or that solid. The precursor's carbon has no sink in the model's main runs, so any that stays shuts the face, and limits the growth by assumption. A lack of deposition by the precursor alone, or a window's upper end, is therefore no sign that it's stable. In the other limit, if its carbon can also become graphite with no barrier, which may be too easy, the precursor alone first goes on depositing at 350 °C in rev-vdW-DF2. IrO2 or IrO3 leaves as fast as its vapour pressure in the model allows at 325 to 650 °C in rev-vdW-DF2; 500 to 650 °C in r²SCAN+rVV10; 325 to 650 °C in optB88-vdW. That rate is an upper bound, and the pressure can be several powers of ten off, so any etching, onset or end of growth there is unsure. Up to 400 °C the film is etched as IrO3 in only some functionals (350 to 400 °C in rev-vdW-DF2; 375 to 400 °C in optB88-vdW; 50 to 400 °C in RPBE), so that may be their error. At 50 °C that gas's vapour pressure is about 1e-21 Pa in rev-vdW-DF2, 1e-30 Pa in r²SCAN+rVV10, 1e-22 Pa in optB88-vdW and 1e2 Pa in RPBE.", "optB88-vdW": 0.0, "RPBE": 0.0}, {"member": "Ir(EtCp)(cod)", "note": "With shared crowding, 0 K. At 325 °C rev-vdW-DF2 favours solid C after Ir(EtCp)(cod), by 0.67 eV an atom; and IrO2 after O2, by 0.40 eV an atom; and C after CH3OH, by 0.61 eV an atom. The model keeps such atoms on top, for another dose to remove, so a real film may be less pure, or that solid. The precursor's carbon has no sink in the model's main runs, so any that stays shuts the face, and limits the growth by assumption. A lack of deposition by the precursor alone, or a window's upper end, is therefore no sign that it's stable. In the other limit, if its carbon can also become graphite with no barrier, which may be too easy, the precursor alone first goes on depositing at 350 °C in rev-vdW-DF2. IrO2 or IrO3 leaves as fast as its vapour pressure in the model allows at 325 to 650 °C in rev-vdW-DF2; 500 to 650 °C in r²SCAN+rVV10; 350 to 650 °C in optB88-vdW. That rate is an upper bound, and the pressure can be several powers of ten off, so any etching, onset or end of growth there is unsure. Up to 400 °C the film is etched as IrO3 in only some functionals (350 to 400 °C in rev-vdW-DF2; 375 to 400 °C in optB88-vdW; 50 to 400 °C in RPBE), so that may be their error. At 50 °C that gas's vapour pressure is about 1e-21 Pa in rev-vdW-DF2, 1e-30 Pa in r²SCAN+rVV10, 1e-22 Pa in optB88-vdW and 1e2 Pa in RPBE.", "optB88-vdW": 0.0, "RPBE": 0.0}, {"member": "Ir(Me-amd)(CO)2", "note": "With shared crowding, 0 K. The precursor's own deposition leaves 25 K of rev-vdW-DF2's window if its carbon can also become graphite with no barrier. At 250 °C rev-vdW-DF2 favours solid C after Ir(Me-amd)(CO)2, by 0.93 eV an atom; and IrO2 after O2, by 0.46 eV an atom; and C after CH3OH, by 0.63 eV an atom. The model keeps such atoms on top, for another dose to remove, so a real film may be less pure, or that solid. The precursor's carbon has no sink in the model's main runs, so any that stays shuts the face, and limits the growth by assumption. A lack of deposition by the precursor alone, or a window's upper end, is therefore no sign that it's stable. In the other limit, if its carbon can also become graphite with no barrier, which may be too easy, the precursor alone first goes on depositing at 175 °C in rev-vdW-DF2. IrO2 or IrO3 leaves as fast as its vapour pressure in the model allows at 325 to 650 °C in rev-vdW-DF2; 500 to 650 °C in r²SCAN+rVV10; 325 to 650 °C in optB88-vdW. That rate is an upper bound, and the pressure can be several powers of ten off, so any etching, onset or end of growth there is unsure. Up to 400 °C the film is etched as IrO3 in only some functionals (50 to 400 °C in RPBE), so that may be their error. At 50 °C that gas's vapour pressure is about 1e-21 Pa in rev-vdW-DF2, 1e-30 Pa in r²SCAN+rVV10, 1e-22 Pa in optB88-vdW and 1e2 Pa in RPBE.", "optB88-vdW": 0.0, "RPBE": 0.0}, {"member": "Ir(MeCp)(chd)", "note": "With shared crowding, 0 K. At 300 °C rev-vdW-DF2 favours solid C after Ir(MeCp)(chd), by 0.64 eV an atom; and IrO2 after O2, by 0.42 eV an atom; and C after CH3OH, by 0.60 eV an atom. The model keeps such atoms on top, for another dose to remove, so a real film may be less pure, or that solid. The precursor's carbon has no sink in the model's main runs, so any that stays shuts the face, and limits the growth by assumption. A lack of deposition by the precursor alone, or a window's upper end, is therefore no sign that it's stable. In the other limit, if its carbon can also become graphite with no barrier, which may be too easy, the precursor alone first goes on depositing at 425 °C in rev-vdW-DF2. IrO2 or IrO3 leaves as fast as its vapour pressure in the model allows at 325 to 650 °C in rev-vdW-DF2; 500 to 650 °C in r²SCAN+rVV10; 325 to 650 °C in optB88-vdW. That rate is an upper bound, and the pressure can be several powers of ten off, so any etching, onset or end of growth there is unsure. At 75 °C in r²SCAN+rVV10 the cycles don't settle, but swing, and their mean is given. Such swings need the model's uniform layer, and may not be real. Up to 400 °C the film is etched as IrO3 in only some functionals (350 to 400 °C in rev-vdW-DF2; 375 to 400 °C in optB88-vdW; 50 to 400 °C in RPBE), so that may be their error. At 50 °C that gas's vapour pressure is about 1e-21 Pa in rev-vdW-DF2, 1e-30 Pa in r²SCAN+rVV10, 1e-22 Pa in optB88-vdW and 1e2 Pa in RPBE.", "RPBE": 0.0}, {"member": "Ir(MeCp)(cod)", "note": "With shared crowding, 0 K. At 325 °C rev-vdW-DF2 favours solid C after Ir(MeCp)(cod), by 0.78 eV an atom; and IrO2 after O2, by 0.40 eV an atom; and C after CH3OH, by 0.61 eV an atom. The model keeps such atoms on top, for another dose to remove, so a real film may be less pure, or that solid. The precursor's carbon has no sink in the model's main runs, so any that stays shuts the face, and limits the growth by assumption. A lack of deposition by the precursor alone, or a window's upper end, is therefore no sign that it's stable. In the other limit, if its carbon can also become graphite with no barrier, which may be too easy, the precursor alone first goes on depositing at 400 °C in rev-vdW-DF2. IrO2 or IrO3 leaves as fast as its vapour pressure in the model allows at 325 to 650 °C in rev-vdW-DF2; 500 to 650 °C in r²SCAN+rVV10; 325 to 650 °C in optB88-vdW. That rate is an upper bound, and the pressure can be several powers of ten off, so any etching, onset or end of growth there is unsure. Up to 400 °C the film is etched as IrO3 in only some functionals (350 to 400 °C in rev-vdW-DF2; 375 to 400 °C in optB88-vdW; 50 to 400 °C in RPBE), so that may be their error. At 50 °C that gas's vapour pressure is about 1e-21 Pa in rev-vdW-DF2, 1e-30 Pa in r²SCAN+rVV10, 1e-22 Pa in optB88-vdW and 1e2 Pa in RPBE.", "optB88-vdW": 0.0, "RPBE": 0.0}, {"member": "Ir(acac)(CO)2", "note": "With shared crowding, 0 K. The precursor's own deposition leaves 0 K of rev-vdW-DF2's window if its carbon can also become graphite with no barrier. At 250 °C rev-vdW-DF2 favours solid C after Ir(acac)(CO)2, by 1.07 eV an atom; and IrO2 after O2, by 0.46 eV an atom; and C after CH3OH, by 0.64 eV an atom. The model keeps such atoms on top, for another dose to remove, so a real film may be less pure, or that solid. The precursor's carbon has no sink in the model's main runs, so any that stays shuts the face, and limits the growth by assumption. A lack of deposition by the precursor alone, or a window's upper end, is therefore no sign that it's stable. In the other limit, if its carbon can also become graphite with no barrier, which may be too easy, the precursor alone first goes on depositing at 175 °C in rev-vdW-DF2. IrO2 or IrO3 leaves as fast as its vapour pressure in the model allows at 325 to 650 °C in rev-vdW-DF2; 500 to 650 °C in r²SCAN+rVV10; 325 to 650 °C in optB88-vdW. That rate is an upper bound, and the pressure can be several powers of ten off, so any etching, onset or end of growth there is unsure. Up to 400 °C the film is etched as IrO3 in only some functionals (50 to 400 °C in RPBE), so that may be their error. At 50 °C that gas's vapour pressure is about 1e-21 Pa in rev-vdW-DF2, 1e-30 Pa in r²SCAN+rVV10, 1e-22 Pa in optB88-vdW and 1e2 Pa in RPBE.", "RPBE": 0.0}, {"member": "Ir(acac)3", "note": "With shared crowding, 25 K. The precursor's own deposition leaves 0 K of rev-vdW-DF2's window if its carbon can also become graphite with no barrier. At 275 °C rev-vdW-DF2 favours solid C after Ir(acac)3, by 0.75 eV an atom; and IrO2 after O2, by 0.44 eV an atom; and C after CH3OH, by 0.67 eV an atom. The model keeps such atoms on top, for another dose to remove, so a real film may be less pure, or that solid. The precursor's carbon has no sink in the model's main runs, so any that stays shuts the face, and limits the growth by assumption. A lack of deposition by the precursor alone, or a window's upper end, is therefore no sign that it's stable. IrO2 or IrO3 leaves as fast as its vapour pressure in the model allows at 325 to 650 °C in rev-vdW-DF2; 500 to 650 °C in r²SCAN+rVV10; 325 to 650 °C in optB88-vdW. That rate is an upper bound, and the pressure can be several powers of ten off, so any etching, onset or end of growth there is unsure. Up to 400 °C the film is etched as IrO3 in only some functionals (350 to 400 °C in rev-vdW-DF2; 375 to 400 °C in optB88-vdW; 50 to 400 °C in RPBE), so that may be their error. At 50 °C that gas's vapour pressure is about 1e-21 Pa in rev-vdW-DF2, 1e-30 Pa in r²SCAN+rVV10, 1e-22 Pa in optB88-vdW and 1e2 Pa in RPBE.", "optB88-vdW": 0.0, "RPBE": 0.0}, {"member": "Ir(cod)Cp", "note": "With shared crowding, 0 K. At 325 °C rev-vdW-DF2 favours solid C after Ir(cod)Cp, by 0.92 eV an atom; and IrO2 after O2, by 0.39 eV an atom; and C after CH3OH, by 0.63 eV an atom. The model keeps such atoms on top, for another dose to remove, so a real film may be less pure, or that solid. The precursor's carbon has no sink in the model's main runs, so any that stays shuts the face, and limits the growth by assumption. A lack of deposition by the precursor alone, or a window's upper end, is therefore no sign that it's stable. In the other limit, if its carbon can also become graphite with no barrier, which may be too easy, the precursor alone first goes on depositing at 450 °C in rev-vdW-DF2. IrO2 or IrO3 leaves as fast as its vapour pressure in the model allows at 325 to 650 °C in rev-vdW-DF2; 500 to 650 °C in r²SCAN+rVV10; 350 to 650 °C in optB88-vdW. That rate is an upper bound, and the pressure can be several powers of ten off, so any etching, onset or end of growth there is unsure. At 375 °C in optB88-vdW the cycles don't settle, but swing, and their mean is given. Such swings need the model's uniform layer, and may not be real. Up to 400 °C the film is etched as IrO3 in only some functionals (350 to 400 °C in rev-vdW-DF2; 375 to 400 °C in optB88-vdW; 50 to 400 °C in RPBE), so that may be their error. At 50 °C that gas's vapour pressure is about 1e-21 Pa in rev-vdW-DF2, 1e-30 Pa in r²SCAN+rVV10, 1e-22 Pa in optB88-vdW and 1e2 Pa in RPBE.", "rev-vdW-DF2": 25.0, "optB88-vdW": 0.0, "RPBE": 0.0}, {"member": "Ir(hfac)(CO)2", "note": "With shared crowding, 0 K. At 275 °C rev-vdW-DF2 favours solid C after Ir(hfac)(CO)2, by 1.06 eV an atom; and IrO2 after O2, by 0.44 eV an atom; and C after CH3OH, by 0.67 eV an atom. The model keeps such atoms on top, for another dose to remove, so a real film may be less pure, or that solid. The precursor's carbon has no sink in the model's main runs, so any that stays shuts the face, and limits the growth by assumption. A lack of deposition by the precursor alone, or a window's upper end, is therefore no sign that it's stable. In the other limit, if its carbon can also become graphite with no barrier, which may be too easy, the precursor alone still stops up to 650 °C in rev-vdW-DF2. Other residues, or fragments that don't reach bare C, can still shut the face, so that is no sign of stability either. IrO2 or IrO3 leaves as fast as its vapour pressure in the model allows at 325 to 650 °C in rev-vdW-DF2; 500 to 650 °C in r²SCAN+rVV10; 325 to 650 °C in optB88-vdW. That rate is an upper bound, and the pressure can be several powers of ten off, so any etching, onset or end of growth there is unsure. Up to 400 °C the film is etched as IrO3 in only some functionals (375 to 400 °C in rev-vdW-DF2; 400 °C in optB88-vdW; 50 to 400 °C in RPBE), so that may be their error. At 50 °C that gas's vapour pressure is about 1e-21 Pa in rev-vdW-DF2, 1e-30 Pa in r²SCAN+rVV10, 1e-22 Pa in optB88-vdW and 1e2 Pa in RPBE.", "r²SCAN+rVV10": 200.0, "RPBE": 0.0}, {"member": "IrCl(CO)3", "note": "At 200 °C rev-vdW-DF2 favours solid IrO2 after O2, by 0.38 eV an atom; and IrO2 after CH3OH, by 0.26 eV an atom. The model keeps such atoms on top, for another dose to remove, so a real film may be less pure, or that solid. The precursor's carbon has no sink in the model's main runs, so any that stays shuts the face, and limits the growth by assumption. A lack of deposition by the precursor alone, or a window's upper end, is therefore no sign that it's stable. In the other limit, if its carbon can also become graphite with no barrier, which may be too easy, the precursor alone first goes on depositing at 200 °C in rev-vdW-DF2. IrCl3 (which is assumed to be as volatile as IrI3) or IrO2 or IrO3 leaves as fast as its vapour pressure in the model allows at 325 to 650 °C in rev-vdW-DF2; 500 to 650 °C in r²SCAN+rVV10; 325 to 650 °C in optB88-vdW. That rate is an upper bound, and the pressure can be several powers of ten off, so any etching, onset or end of growth there is unsure. At 175 to 200 °C in rev-vdW-DF2; 250 to 275 °C in r²SCAN+rVV10; 175 to 200 °C in optB88-vdW the face grows under a layer of IrCl3*, whose volatility is assumed and whose size is rough, so that growth may be false.", "r²SCAN+rVV10": 0.0, "RPBE": 0.0}, {"member": "IrCl3", "note": "IrO2 or IrO3 leaves as fast as its vapour pressure in the model allows at 325 to 650 °C in rev-vdW-DF2; 500 to 650 °C in r²SCAN+rVV10; 325 to 650 °C in optB88-vdW. That rate is an upper bound, and the pressure can be several powers of ten off, so any etching, onset or end of growth there is unsure. In rev-vdW-DF2, if it is as volatile as IrI3, IrCl3's dose is over 10,000 times its vapour pressure at 50 to 600 °C, so it would probably just condense there. The model doesn't let it, so any growth there may be false.", "rev-vdW-DF2": 0.0, "r²SCAN+rVV10": 0.0, "optB88-vdW": 0.0, "RPBE": 0.0}, {"member": "IrCp(CO)2", "note": "With shared crowding, 0 K. At 275 °C rev-vdW-DF2 favours solid C after IrCp(CO)2, by 1.47 eV an atom; and IrO2 after O2, by 0.43 eV an atom; and C after CH3OH, by 0.64 eV an atom. The model keeps such atoms on top, for another dose to remove, so a real film may be less pure, or that solid. As the precursor lands, a ligand already lets go of much of its hold on the metal, so its binding includes that, and its first barriers aren't those of the whole molecule. Whether a search finds such a form is partly chance, and can make similar precursors' binding differ by over 2 eV. The precursor's carbon has no sink in the model's main runs, so any that stays shuts the face, and limits the growth by assumption. A lack of deposition by the precursor alone, or a window's upper end, is therefore no sign that it's stable. In the other limit, if its carbon can also become graphite with no barrier, which may be too easy, the precursor alone first goes on depositing at 450 °C in rev-vdW-DF2. IrO2 or IrO3 leaves as fast as its vapour pressure in the model allows at 325 to 650 °C in rev-vdW-DF2; 500 to 650 °C in r²SCAN+rVV10; 350 to 650 °C in optB88-vdW. That rate is an upper bound, and the pressure can be several powers of ten off, so any etching, onset or end of growth there is unsure. Up to 400 °C the film is etched as IrO3 in only some functionals (350 to 400 °C in rev-vdW-DF2; 375 to 400 °C in optB88-vdW; 50 to 400 °C in RPBE), so that may be their error. At 50 °C that gas's vapour pressure is about 1e-21 Pa in rev-vdW-DF2, 1e-30 Pa in r²SCAN+rVV10, 1e-22 Pa in optB88-vdW and 1e2 Pa in RPBE.", "rev-vdW-DF2": 125.0, "optB88-vdW": 0.0, "RPBE": 0.0}, {"member": "IrH(CO)4", "note": "At 75 °C rev-vdW-DF2 favours solid C after IrH(CO)4, by 0.97 eV an atom; and IrO2 after O2, by 0.43 eV an atom; and C after CH3OH, by 0.35 eV an atom. The model keeps such atoms on top, for another dose to remove, so a real film may be less pure, or that solid. The precursor's carbon has no sink in the model's main runs, so any that stays shuts the face, and limits the growth by assumption. A lack of deposition by the precursor alone, or a window's upper end, is therefore no sign that it's stable. In the other limit, if its carbon can also become graphite with no barrier, which may be too easy, the precursor alone first goes on depositing at 75 °C in rev-vdW-DF2. IrO2 or IrO3 leaves as fast as its vapour pressure in the model allows at 325 to 650 °C in rev-vdW-DF2; 500 to 650 °C in r²SCAN+rVV10; 325 to 650 °C in optB88-vdW. That rate is an upper bound, and the pressure can be several powers of ten off, so any etching, onset or end of growth there is unsure. Up to 400 °C the film is etched as IrO3 in only some functionals (50 to 175 °C in RPBE), so that may be their error. At 50 °C that gas's vapour pressure is about 1e-21 Pa in rev-vdW-DF2, 1e-30 Pa in r²SCAN+rVV10, 1e-22 Pa in optB88-vdW and 1e2 Pa in RPBE.", "optB88-vdW": 25.0, "RPBE": 0.0}, {"member": "IrH(PF3)4", "note": "IrO2 or IrO3 leaves as fast as its vapour pressure in the model allows at 325 to 650 °C in rev-vdW-DF2; 500 to 650 °C in r²SCAN+rVV10; 325 to 650 °C in optB88-vdW. That rate is an upper bound, and the pressure can be several powers of ten off, so any etching, onset or end of growth there is unsure. Up to 400 °C the film is etched as IrO3 in only some functionals (350 to 400 °C in rev-vdW-DF2; 375 to 400 °C in optB88-vdW; 50 to 400 °C in RPBE), so that may be their error. At 50 °C that gas's vapour pressure is about 1e-21 Pa in rev-vdW-DF2, 1e-30 Pa in r²SCAN+rVV10, 1e-22 Pa in optB88-vdW and 1e2 Pa in RPBE.", "rev-vdW-DF2": 0.0, "r²SCAN+rVV10": 0.0, "optB88-vdW": 0.0, "RPBE": 0.0}]}]}